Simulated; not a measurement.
{"series": "Thermal ALD on Ru(0001) with O2 and then NH3", "what_changes": "the metal's precursor", "about": "These values are gathered from the members' own records, and the series may have further members that aren't given here. A pair of members is compared in the methods that have both. The methods disagree on it if two put it in opposite orders, each by more than any stated margin, and it's otherwise too close to tell if one is within that margin. Signs are counted likewise. A percentage is null where the mean size is within the margin. Agreement between methods doesn't show that they're right.", "quantities": [{"quantity": "the lowest temperature at which the film grows, limited or not, in K", "methods_and_checks": ["Our own mean-field simulations of thermal ALD on one face of the film, every 25 °C from 50 to 650 °C, with rate constants from plane-wave DFT: rev-vdW-DF2's structures and vibrations, and each functional's single points. Doses are 10 Pa of the precursor for 2 s and 100 Pa of each co-reactant for 10 s. optB88-vdW is close kin to rev-vdW-DF2, and RPBE has no dispersion, which can give a molecule a false barrier to landing. The model has only the film's own surface and buries free carbon only where a quantity says so, so it can miss the decomposition that ends a real window. It assumes that by-products never return, so that an uphill cycle can run, that a dose of Si or B limits itself, and that just one layer of a compound film can react in a cycle, and mixes freely. It also assumes that H and a co-reactant's own species don't crowd the precursor's, though in DFT's layers they do. Many windows rest on that, so a note gives rev-vdW-DF2's value with shared crowding where it differs. Each cycle has its own list of steps, whose choice can change a carbon-bearing precursor's growth hundreds of times, and decide whether there is any. A full layer can jam, since a step's products need their whole size in it, which can give a false lack of growth. Growth counts as the film's where it's near its composition, the precursor doesn't go on depositing with its residues, and no one foreign solid stays favoured, with over one atom a nm² of its foreign elements on the face, through all the doses (in unlimited growth, the precursor's) of the last cycle, or of most of the last ones where they swing. One usually is after some dose, so a real film may be impure. Growth doesn't count as self-limited where a longer dose of the precursor, or of a co-reactant with Al or Zn, was found to raise the deposit steeply, to several layers. All four functionals put every checked deposition from a halide, a carbonyl or RuO4 too far uphill, by about half of its enthalpy's mean size, so a lack of growth, or etching, may be false even where they agree. This model missed our pass mark against published processes (70% of each outcome right, and temperatures within 50 K, better than guessing their median and 75% in order). So did an earlier version, whose cases guided its changes. It ran at its own doses, on flat faces, and is fitted to no case, but wasn't built blind to any. Growth counted, self-limited or not, at any temperature that the paper tried, unless one foreign solid stayed favoured. The figures are rev-vdW-DF2's. Its new cases are too few for a pass. Of 6 processes that grew the metal, it grew it in 3, but all of those are just old cases with one more dose. In 6 that grew an oxide or a nitride, it grew no metal, but nothing else either. For 7 precursors, its temperatures of decomposition were a mean 219 K from the published ones (42% of the absolute temperature; +162 K with its sign), or 120 K (23%; +40 K) if their carbon can become graphite, against 85 K for guessing their median. Many of the published ones are only upper bounds, and one is disputed. On the old cases, which are no test of the changes, it grew the metal in 19 of the 24 that did (RPBE in 4, and rev-vdW-DF2 in 2 if every adsorbate crowds every other), and wrongly in 3 of the 11 that didn't. It was off by 78 K (16%; +58 K) in 18 lowest reported temperatures of growth, against 47 K for guessing, and by 267 K (50%; +255 K) in 8 of decomposition, or 126 K (24%; +37 K) with graphite, against 86 K. Temperatures outside 50 to 650 °C count as those ends, and without graphite 9 of the 15 precursors didn't decompose below 650 °C. Most of the processes that grew the metal burn the ligands of Ru, Rh or Ir, and none confirms the model's growth from a chloride, or of a silicide or an aluminide. The model also missed our pass mark on published processes for Co, Cu, Ni, Pt, W and four nitrides, with no silicide or aluminide among them. They were listed beforehand, but the model was then changed after runs on closely related cycles, and a few weren't calculated. In rev-vdW-DF2 it grew the metal in 13 of 15 that did (7 if every adsorbate crowds every other, and 4 in RPBE), though two of those were only a Cu precursor's own decomposition. The count stayed at 13 until more of nitrogen's steps were added, which made it 14, but that came after these results had been seen, so the gain is no test. It grew the metal in just 2 of 12 more that had been set aside as poorer tests. It grew a conducting nitride in 2 of 10 that did, and only from 450 °C. Of 28 that gave an oxide, another nitride or nothing, it wrongly grew the conductor in 11 (4 with that crowding), and nothing in 14. With O₂ or O₃ as the only co-reactant, all 12 processes of Co, Cu, Ni and W really gave oxides, but it gave the metal in 7. It was off by a mean 122 K (23% of the absolute temperature; +89 K with its sign) in 11 lowest reported temperatures of growth, most of all on the nitrides, against 79 K for guessing their median. In 11 temperatures of decomposition, many only bounds and none on Cu or Ni, it was off by 264 K (51%; +264 K), or 135 K (26%; +84 K) with graphite, against 66 K. Those figures count as 650 °C the 2 that didn't grow below that, and the 7 that didn't decompose (1 with graphite)."], "members": [{"member": "Ru(C2H5)Cp(CO)2", "note": "With shared crowding, 773 K. At 325 °C rev-vdW-DF2 favours solid C after Ru(C2H5)Cp(CO)2, by 0.87 eV an atom; and RuO2 after O2, by 0.66 eV an atom; and RuO2 after NH3, by 0.37 eV an atom. The model keeps such atoms on top, for another dose to remove, so a real film may be less pure, or that solid. The precursor's carbon has no sink in the model's main runs, so any that stays shuts the face, and limits the growth by assumption. A lack of deposition by the precursor alone, or a window's upper end, is therefore no sign that it's stable. In the other limit, if its carbon can also become graphite with no barrier, which may be too easy, the precursor alone first goes on depositing at 375 °C in rev-vdW-DF2. Only bare C atoms and chains become graphite, so any other fragments can jam the face, and delay that by over 100 K. RuO2 leaves as fast as its vapour pressure in the model allows at 500 °C in RPBE. That rate is an upper bound, and the pressure can be several powers of ten off, so any etching, onset or end of growth there is unsure. At 225 °C in r²SCAN+rVV10; 225 °C in optB88-vdW the cycles don't settle, but swing, and their mean is given. Such swings need the model's uniform layer, and may not be real. Up to 400 °C the film is etched as RuO4 in only some functionals (350 to 400 °C in RPBE), so that may be their error.", "rev-vdW-DF2": 498.0, "r²SCAN+rVV10": 498.0, "optB88-vdW": 498.0}, {"member": "Ru(C6H6)(chd)", "note": "None up to 923 K in RPBE. With shared crowding, 873 K. How much of it would form wasn't calculated. At 350 °C rev-vdW-DF2 favours solid C after Ru(C6H6)(chd), by 0.57 eV an atom; and RuO2 after O2, by 0.64 eV an atom; and RuO2 after NH3, by 0.34 eV an atom. The model keeps such atoms on top, for another dose to remove, so a real film may be less pure, or that solid. Its outcome depends on steps whose tops weren't found. The precursor's carbon has no sink in the model's main runs, so any that stays shuts the face, and limits the growth by assumption. A lack of deposition by the precursor alone, or a window's upper end, is therefore no sign that it's stable. In the other limit, if its carbon can also become graphite with no barrier, which may be too easy, the precursor alone first goes on depositing at 50 °C in rev-vdW-DF2. Only bare C atoms and chains become graphite, so any other fragments can jam the face, and delay that by over 100 K. RuO2 leaves as fast as its vapour pressure in the model allows at 500 °C in RPBE. That rate is an upper bound, and the pressure can be several powers of ten off, so any etching, onset or end of growth there is unsure. Up to 400 °C the film is etched as RuO4 in only some functionals (350 to 400 °C in RPBE), so that may be their error.", "r²SCAN+rVV10": 598.0, "optB88-vdW": 598.0}, {"member": "Ru(C6H6)(tmm)", "note": "None up to 923 K in RPBE. With shared crowding, 773 K. How much of it would form wasn't calculated. At 325 °C rev-vdW-DF2 favours solid C after Ru(C6H6)(tmm), by 0.70 eV an atom; and RuO2 after O2, by 0.66 eV an atom; and RuO2 after NH3, by 0.37 eV an atom. The model keeps such atoms on top, for another dose to remove, so a real film may be less pure, or that solid. The precursor's carbon has no sink in the model's main runs, so any that stays shuts the face, and limits the growth by assumption. A lack of deposition by the precursor alone, or a window's upper end, is therefore no sign that it's stable. In the other limit, if its carbon can also become graphite with no barrier, which may be too easy, the precursor alone first goes on depositing at 275 °C in rev-vdW-DF2. Only bare C atoms and chains become graphite, so any other fragments can jam the face, and delay that by over 100 K. RuO2 leaves as fast as its vapour pressure in the model allows at 500 °C in RPBE. That rate is an upper bound, and the pressure can be several powers of ten off, so any etching, onset or end of growth there is unsure. Such swings need the model's uniform layer, and may not be real. Up to 400 °C the film is etched as RuO4 in only some functionals (350 to 400 °C in RPBE), so that may be their error.", "r²SCAN+rVV10": 623.0}, {"member": "Ru(CH2CHCH2)2(cod)", "note": "None up to 923 K in RPBE. With shared crowding, 773 K. The cycles already deposit from 648 K in optB88-vdW (solid RuO2), and only the favouring of that solid keeps this from counting. How much of it would form wasn't calculated. At 400 °C rev-vdW-DF2 favours solid C after Ru(CH2CHCH2)2(cod), by 0.53 eV an atom; and RuO2 after O2, by 0.59 eV an atom; and RuO2 after NH3, by 0.32 eV an atom. The model keeps such atoms on top, for another dose to remove, so a real film may be less pure, or that solid. The precursor's carbon has no sink in the model's main runs, so any that stays shuts the face, and limits the growth by assumption. A lack of deposition by the precursor alone, or a window's upper end, is therefore no sign that it's stable. In the other limit, if its carbon can also become graphite with no barrier, which may be too easy, the precursor alone first goes on depositing at 350 °C in rev-vdW-DF2. Only bare C atoms and chains become graphite, so any other fragments can jam the face, and delay that by over 100 K. RuO2 leaves as fast as its vapour pressure in the model allows at 500 °C in RPBE. That rate is an upper bound, and the pressure can be several powers of ten off, so any etching, onset or end of growth there is unsure. At 225 and 375 °C in rev-vdW-DF2; 450 °C in r²SCAN+rVV10; 375 to 400 °C in optB88-vdW the cycles don't settle, but swing, and their mean is given. Such swings need the model's uniform layer, and may not be real. Up to 400 °C the film is etched as RuO4 in only some functionals (350 to 400 °C in RPBE), so that may be their error.", "rev-vdW-DF2": 498.0, "r²SCAN+rVV10": 723.0, "optB88-vdW": 698.0}, {"member": "Ru(CH2CHCHCH2)(CO)3", "note": "With shared crowding, 848 K. How much of it would form wasn't calculated. At 275 °C rev-vdW-DF2 favours solid C after Ru(CH2CHCHCH2)(CO)3, by 1.00 eV an atom; and RuO2 after O2, by 0.70 eV an atom; and RuO2 after NH3, by 0.45 eV an atom. The model keeps such atoms on top, for another dose to remove, so a real film may be less pure, or that solid. As the precursor lands, a ligand already lets go of much of its hold on the metal, so its binding includes that, and its first barriers aren't those of the whole molecule. Whether a search finds such a form is partly chance, and can make similar precursors' binding differ by over 2 eV. The precursor's carbon has no sink in the model's main runs, so any that stays shuts the face, and limits the growth by assumption. A lack of deposition by the precursor alone, or a window's upper end, is therefore no sign that it's stable. In the other limit, if its carbon can also become graphite with no barrier, which may be too easy, the precursor alone first goes on depositing at 250 °C in rev-vdW-DF2. Only bare C atoms and chains become graphite, so any other fragments can jam the face, and delay that by over 100 K. RuO2 leaves as fast as its vapour pressure in the model allows at 500 °C in RPBE. That rate is an upper bound, and the pressure can be several powers of ten off, so any etching, onset or end of growth there is unsure.", "rev-vdW-DF2": 398.0, "r²SCAN+rVV10": 423.0, "optB88-vdW": 498.0}, {"member": "Ru(CH2CHCHCH2)(PhEt)", "note": "With shared crowding, 773 K. How much of it would form wasn't calculated. At 350 °C rev-vdW-DF2 favours solid C after Ru(CH2CHCHCH2)(PhEt), by 0.79 eV an atom; and RuO2 after O2, by 0.64 eV an atom; and RuO2 after NH3, by 0.34 eV an atom. The model keeps such atoms on top, for another dose to remove, so a real film may be less pure, or that solid. As the precursor lands, a ligand already lets go of much of its hold on the metal, so its binding includes that, and its first barriers aren't those of the whole molecule. Whether a search finds such a form is partly chance, and can make similar precursors' binding differ by over 2 eV. The precursor's carbon has no sink in the model's main runs, so any that stays shuts the face, and limits the growth by assumption. A lack of deposition by the precursor alone, or a window's upper end, is therefore no sign that it's stable. Only bare C atoms and chains become graphite, so any other fragments can jam the face, and delay that by over 100 K. RuO2 leaves as fast as its vapour pressure in the model allows at 500 °C in RPBE. That rate is an upper bound, and the pressure can be several powers of ten off, so any etching, onset or end of growth there is unsure. ", "r²SCAN+rVV10": 623.0, "optB88-vdW": 623.0}, {"member": "Ru(CH3)Cp(CO)2", "note": "With shared crowding, 773 K. At 300 °C rev-vdW-DF2 favours solid C after Ru(CH3)Cp(CO)2, by 0.89 eV an atom; and RuO2 after O2, by 0.68 eV an atom; and RuO2 after NH3, by 0.41 eV an atom. The model keeps such atoms on top, for another dose to remove, so a real film may be less pure, or that solid. The precursor's carbon has no sink in the model's main runs, so any that stays shuts the face, and limits the growth by assumption. A lack of deposition by the precursor alone, or a window's upper end, is therefore no sign that it's stable. In the other limit, if its carbon can also become graphite with no barrier, which may be too easy, the precursor alone first goes on depositing at 400 °C in rev-vdW-DF2. Only bare C atoms and chains become graphite, so any other fragments can jam the face, and delay that by over 100 K. RuO2 leaves as fast as its vapour pressure in the model allows at 500 °C in RPBE. That rate is an upper bound, and the pressure can be several powers of ten off, so any etching, onset or end of growth there is unsure. At 225 °C in r²SCAN+rVV10; 225 °C in optB88-vdW the cycles don't settle, but swing, and their mean is given. Such swings need the model's uniform layer, and may not be real. Up to 400 °C the film is etched as RuO4 in only some functionals (350 to 400 °C in RPBE), so that may be their error.", "r²SCAN+rVV10": 498.0, "optB88-vdW": 498.0, "RPBE": 548.0}, {"member": "Ru(CO)5", "note": "Perhaps lower in rev-vdW-DF2, optB88-vdW and RPBE. With shared crowding, none. How much of it would form wasn't calculated. At 75 °C rev-vdW-DF2 favours solid RuO2 after O2, by 0.86 eV an atom; and RuO2 after NH3, by 0.71 eV an atom. The model keeps such atoms on top, for another dose to remove, so a real film may be less pure, or that solid. The precursor's carbon has no sink in the model's main runs, so any that stays shuts the face, and limits the growth by assumption. A lack of deposition by the precursor alone, or a window's upper end, is therefore no sign that it's stable. In the other limit, if its carbon can also become graphite with no barrier, which may be too easy, the precursor alone first goes on depositing at 75 °C in rev-vdW-DF2. Only bare C atoms and chains become graphite, so any other fragments can jam the face, and delay that by over 100 K. RuO2 leaves as fast as its vapour pressure in the model allows at 500 °C in RPBE. That rate is an upper bound, and the pressure can be several powers of ten off, so any etching, onset or end of growth there is unsure."}, {"member": "Ru(EtCp)(dmpd)", "note": "None up to 923 K in RPBE. With shared crowding, 773 K. How much of it would form wasn't calculated. At 350 °C rev-vdW-DF2 favours solid C after Ru(EtCp)(dmpd), by 0.70 eV an atom; and RuO2 after O2, by 0.64 eV an atom; and RuO2 after NH3, by 0.34 eV an atom. The model keeps such atoms on top, for another dose to remove, so a real film may be less pure, or that solid. The precursor's carbon has no sink in the model's main runs, so any that stays shuts the face, and limits the growth by assumption. A lack of deposition by the precursor alone, or a window's upper end, is therefore no sign that it's stable. In the other limit, if its carbon can also become graphite with no barrier, which may be too easy, the precursor alone first goes on depositing at 250 °C in rev-vdW-DF2. Only bare C atoms and chains become graphite, so any other fragments can jam the face, and delay that by over 100 K. RuO2 leaves as fast as its vapour pressure in the model allows at 500 °C in RPBE. That rate is an upper bound, and the pressure can be several powers of ten off, so any etching, onset or end of growth there is unsure. At 275 °C in r²SCAN+rVV10 the cycles don't settle, but swing, and their mean is given. Such swings need the model's uniform layer, and may not be real. Up to 400 °C the film is etched as RuO4 in only some functionals (350 to 400 °C in RPBE), so that may be their error.", "rev-vdW-DF2": 498.0, "r²SCAN+rVV10": 648.0, "optB88-vdW": 598.0}, {"member": "Ru(EtCp)2", "note": "None up to 923 K in RPBE. With shared crowding, 823 K. The cycles already deposit from 548 K in r²SCAN+rVV10 (solid RuO2) and 548 K in optB88-vdW (solid RuO2), and only the favouring of that solid keeps this from counting. How much of it would form wasn't calculated. At 350 °C rev-vdW-DF2 favours solid C after Ru(EtCp)2, by 0.61 eV an atom; and RuO2 after O2, by 0.64 eV an atom; and RuO2 after NH3, by 0.34 eV an atom. The model keeps such atoms on top, for another dose to remove, so a real film may be less pure, or that solid. The precursor's carbon has no sink in the model's main runs, so any that stays shuts the face, and limits the growth by assumption. A lack of deposition by the precursor alone, or a window's upper end, is therefore no sign that it's stable. In the other limit, if its carbon can also become graphite with no barrier, which may be too easy, the precursor alone first goes on depositing at 250 °C in rev-vdW-DF2. Only bare C atoms and chains become graphite, so any other fragments can jam the face, and delay that by over 100 K. RuO2 leaves as fast as its vapour pressure in the model allows at 500 °C in RPBE. That rate is an upper bound, and the pressure can be several powers of ten off, so any etching, onset or end of growth there is unsure. Up to 400 °C the film is etched as RuO4 in only some functionals (350 to 400 °C in RPBE), so that may be their error.", "r²SCAN+rVV10": 623.0, "optB88-vdW": 598.0}, {"member": "Ru(Me-amd)2(CO)2", "note": "None up to 923 K in RPBE. With shared crowding, 673 K. How much of it would form wasn't calculated. At 300 °C rev-vdW-DF2 favours solid C after Ru(Me-amd)2(CO)2, by 0.96 eV an atom; and RuO2 after O2, by 0.68 eV an atom; and RuO2 after NH3, by 0.41 eV an atom. The model keeps such atoms on top, for another dose to remove, so a real film may be less pure, or that solid. As the precursor lands, a ligand already lets go of much of its hold on the metal, so its binding includes that, and its first barriers aren't those of the whole molecule. Whether a search finds such a form is partly chance, and can make similar precursors' binding differ by over 2 eV. The precursor's carbon has no sink in the model's main runs, so any that stays shuts the face, and limits the growth by assumption. A lack of deposition by the precursor alone, or a window's upper end, is therefore no sign that it's stable. Only bare C atoms and chains become graphite, so any other fragments can jam the face, and delay that by over 100 K. RuO2 leaves as fast as its vapour pressure in the model allows at 500 °C in RPBE. That rate is an upper bound, and the pressure can be several powers of ten off, so any etching, onset or end of growth there is unsure. Up to 400 °C the film is etched as RuO4 in only some functionals (325 to 400 °C in RPBE), so that may be their error.", "r²SCAN+rVV10": 498.0}, {"member": "Ru(MeCp)2", "note": "None up to 923 K in RPBE. With shared crowding, 773 K. The cycles already deposit from 548 K in r²SCAN+rVV10 (solid RuO2) and 548 K in optB88-vdW (solid RuO2), and only the favouring of that solid keeps this from counting. How much of it would form wasn't calculated. At 350 °C rev-vdW-DF2 favours solid C after Ru(MeCp)2, by 0.68 eV an atom; and RuO2 after O2, by 0.64 eV an atom; and RuO2 after NH3, by 0.34 eV an atom. The model keeps such atoms on top, for another dose to remove, so a real film may be less pure, or that solid. The precursor's carbon has no sink in the model's main runs, so any that stays shuts the face, and limits the growth by assumption. A lack of deposition by the precursor alone, or a window's upper end, is therefore no sign that it's stable. In the other limit, if its carbon can also become graphite with no barrier, which may be too easy, the precursor alone first goes on depositing at 375 °C in rev-vdW-DF2. Only bare C atoms and chains become graphite, so any other fragments can jam the face, and delay that by over 100 K. RuO2 leaves as fast as its vapour pressure in the model allows at 500 °C in RPBE. That rate is an upper bound, and the pressure can be several powers of ten off, so any etching, onset or end of growth there is unsure. Up to 400 °C the film is etched as RuO4 in only some functionals (350 to 400 °C in RPBE), so that may be their error.", "r²SCAN+rVV10": 623.0, "optB88-vdW": 598.0}, {"member": "Ru(PF3)5", "note": "None up to 923 K in rev-vdW-DF2 and RPBE. How much of it would form wasn't calculated. RuO2 leaves as fast as its vapour pressure in the model allows at 500 °C in RPBE. That rate is an upper bound, and the pressure can be several powers of ten off, so any etching, onset or end of growth there is unsure. Up to 400 °C the film is etched as RuO4 in only some functionals (350 to 400 °C in RPBE), so that may be their error.", "r²SCAN+rVV10": 598.0, "optB88-vdW": 623.0}, {"member": "Ru(PhEt)(chd)", "note": "None up to 923 K in RPBE. With shared crowding, 873 K. How much of it would form wasn't calculated. At 350 °C rev-vdW-DF2 favours solid C after Ru(PhEt)(chd), by 0.70 eV an atom; and RuO2 after O2, by 0.64 eV an atom; and RuO2 after NH3, by 0.34 eV an atom. The model keeps such atoms on top, for another dose to remove, so a real film may be less pure, or that solid. The precursor's carbon has no sink in the model's main runs, so any that stays shuts the face, and limits the growth by assumption. A lack of deposition by the precursor alone, or a window's upper end, is therefore no sign that it's stable. In the other limit, if its carbon can also become graphite with no barrier, which may be too easy, the precursor alone first goes on depositing at 225 °C in rev-vdW-DF2. Only bare C atoms and chains become graphite, so any other fragments can jam the face, and delay that by over 100 K. RuO2 leaves as fast as its vapour pressure in the model allows at 500 °C in RPBE. That rate is an upper bound, and the pressure can be several powers of ten off, so any etching, onset or end of growth there is unsure. Up to 400 °C the film is etched as RuO4 in only some functionals (350 to 400 °C in RPBE), so that may be their error.", "r²SCAN+rVV10": 648.0, "optB88-vdW": 623.0}, {"member": "Ru(acac)2(CO)2", "note": "None up to 923 K in RPBE. With shared crowding, 873 K. The cycles already deposit from 398 K in r²SCAN+rVV10 (solid RuO2), and only the favouring of that solid keeps this from counting. How much of it would form wasn't calculated. At 250 °C rev-vdW-DF2 favours solid C after Ru(acac)2(CO)2, by 0.85 eV an atom; and RuO2 after O2, by 0.72 eV an atom; and RuO2 after NH3, by 0.48 eV an atom. The model keeps such atoms on top, for another dose to remove, so a real film may be less pure, or that solid. The precursor's carbon has no sink in the model's main runs, so any that stays shuts the face, and limits the growth by assumption. A lack of deposition by the precursor alone, or a window's upper end, is therefore no sign that it's stable. Only bare C atoms and chains become graphite, so any other fragments can jam the face, and delay that by over 100 K. RuO2 leaves as fast as its vapour pressure in the model allows at 500 °C in RPBE. That rate is an upper bound, and the pressure can be several powers of ten off, so any etching, onset or end of growth there is unsure. Up to 400 °C the film is etched as RuO4 in only some functionals (350 to 400 °C in RPBE), so that may be their error.", "r²SCAN+rVV10": 423.0, "optB88-vdW": 423.0}, {"member": "Ru(acac)3", "note": "None up to 923 K in RPBE. With shared crowding, 898 K. How much of it would form wasn't calculated. At 275 °C rev-vdW-DF2 favours solid C after Ru(acac)3, by 0.81 eV an atom; and RuO2 after O2, by 0.70 eV an atom; and RuO2 after NH3, by 0.45 eV an atom. The model keeps such atoms on top, for another dose to remove, so a real film may be less pure, or that solid. The precursor's carbon has no sink in the model's main runs, so any that stays shuts the face, and limits the growth by assumption. A lack of deposition by the precursor alone, or a window's upper end, is therefore no sign that it's stable. Only bare C atoms and chains become graphite, so any other fragments can jam the face, and delay that by over 100 K. RuO2 leaves as fast as its vapour pressure in the model allows at 500 °C in RPBE. That rate is an upper bound, and the pressure can be several powers of ten off, so any etching, onset or end of growth there is unsure. Up to 400 °C the film is etched as RuO4 in only some functionals (350 to 400 °C in RPBE), so that may be their error.", "rev-vdW-DF2": 423.0}, {"member": "Ru(chd)(CO)3", "note": "Perhaps lower in rev-vdW-DF2. With shared crowding, none. How much of it would form wasn't calculated. At 75 °C rev-vdW-DF2 favours solid RuO2 after O2, by 0.86 eV an atom; and RuO2 after NH3, by 0.71 eV an atom. The model keeps such atoms on top, for another dose to remove, so a real film may be less pure, or that solid. The precursor's carbon has no sink in the model's main runs, so any that stays shuts the face, and limits the growth by assumption. A lack of deposition by the precursor alone, or a window's upper end, is therefore no sign that it's stable. In the other limit, if its carbon can also become graphite with no barrier, which may be too easy, the precursor alone first goes on depositing at 100 °C in rev-vdW-DF2. Only bare C atoms and chains become graphite, so any other fragments can jam the face, and delay that by over 100 K. RuO2 leaves as fast as its vapour pressure in the model allows at 500 °C in RPBE. That rate is an upper bound, and the pressure can be several powers of ten off, so any etching, onset or end of growth there is unsure.", "optB88-vdW": 348.0}, {"member": "Ru(cod)(CO)3", "note": "With shared crowding, 748 K. The cycles already deposit from 623 K in rev-vdW-DF2 (solid C), 598 K in r²SCAN+rVV10 (solid C) and 623 K in optB88-vdW (solid C), and only the favouring of that solid keeps this from counting. How much of it would form wasn't calculated. At 400 °C rev-vdW-DF2 favours solid C after Ru(cod)(CO)3, by 1.14 eV an atom; and RuO2 after O2, by 0.59 eV an atom; and RuO2 after NH3, by 0.32 eV an atom. The model keeps such atoms on top, for another dose to remove, so a real film may be less pure, or that solid. The precursor's carbon has no sink in the model's main runs, so any that stays shuts the face, and limits the growth by assumption. A lack of deposition by the precursor alone, or a window's upper end, is therefore no sign that it's stable. In the other limit, if its carbon can also become graphite with no barrier, which may be too easy, the precursor alone first goes on depositing at 325 °C in rev-vdW-DF2. Only bare C atoms and chains become graphite, so any other fragments can jam the face, and delay that by over 100 K. RuO2 leaves as fast as its vapour pressure in the model allows at 500 °C in RPBE. That rate is an upper bound, and the pressure can be several powers of ten off, so any etching, onset or end of growth there is unsure. At 325 to 375 °C in rev-vdW-DF2; 300 to 325 °C in r²SCAN+rVV10; 325 to 375 °C in optB88-vdW; 375 to 400 °C in RPBE the cycles don't settle, but swing, and their mean is given. Such swings need the model's uniform layer, and may not be real. Up to 400 °C the film is etched as RuO4 in only some functionals (350 to 400 °C in RPBE), so that may be their error.", "rev-vdW-DF2": 648.0, "r²SCAN+rVV10": 623.0, "optB88-vdW": 673.0, "RPBE": 698.0}, {"member": "Ru(cymene)(chd)", "note": "None up to 923 K in RPBE. With shared crowding, 873 K. How much of it would form wasn't calculated. At 350 °C rev-vdW-DF2 favours solid C after Ru(cymene)(chd), by 0.65 eV an atom; and RuO2 after O2, by 0.64 eV an atom; and RuO2 after NH3, by 0.34 eV an atom. The model keeps such atoms on top, for another dose to remove, so a real film may be less pure, or that solid. The precursor's carbon has no sink in the model's main runs, so any that stays shuts the face, and limits the growth by assumption. A lack of deposition by the precursor alone, or a window's upper end, is therefore no sign that it's stable. In the other limit, if its carbon can also become graphite with no barrier, which may be too easy, the precursor alone first goes on depositing at 250 °C in rev-vdW-DF2. Only bare C atoms and chains become graphite, so any other fragments can jam the face, and delay that by over 100 K. RuO2 leaves as fast as its vapour pressure in the model allows at 500 °C in RPBE. That rate is an upper bound, and the pressure can be several powers of ten off, so any etching, onset or end of growth there is unsure. At 225 °C in rev-vdW-DF2 the cycles don't settle, but swing, and their mean is given. Such swings need the model's uniform layer, and may not be real. Up to 400 °C the film is etched as RuO4 in only some functionals (350 to 400 °C in RPBE), so that may be their error.", "r²SCAN+rVV10": 623.0, "optB88-vdW": 623.0}, {"member": "Ru(cymene)(tmm)", "note": "None up to 923 K in RPBE. With shared crowding, 773 K. How much of it would form wasn't calculated. At 350 °C rev-vdW-DF2 favours solid C after Ru(cymene)(tmm), by 0.78 eV an atom; and RuO2 after O2, by 0.64 eV an atom; and RuO2 after NH3, by 0.34 eV an atom. The model keeps such atoms on top, for another dose to remove, so a real film may be less pure, or that solid. The precursor's carbon has no sink in the model's main runs, so any that stays shuts the face, and limits the growth by assumption. A lack of deposition by the precursor alone, or a window's upper end, is therefore no sign that it's stable. In the other limit, if its carbon can also become graphite with no barrier, which may be too easy, the precursor alone first goes on depositing at 250 °C in rev-vdW-DF2. Only bare C atoms and chains become graphite, so any other fragments can jam the face, and delay that by over 100 K. RuO2 leaves as fast as its vapour pressure in the model allows at 500 °C in RPBE. That rate is an upper bound, and the pressure can be several powers of ten off, so any etching, onset or end of growth there is unsure. Up to 400 °C the film is etched as RuO4 in only some functionals (350 to 400 °C in RPBE), so that may be their error.", "r²SCAN+rVV10": 623.0}, {"member": "Ru(dmbd)(CO)3", "note": "With shared crowding, 698 K. At 300 °C rev-vdW-DF2 favours solid C after Ru(dmbd)(CO)3, by 1.00 eV an atom; and RuO2 after O2, by 0.68 eV an atom; and RuO2 after NH3, by 0.41 eV an atom. The model keeps such atoms on top, for another dose to remove, so a real film may be less pure, or that solid. The precursor's carbon has no sink in the model's main runs, so any that stays shuts the face, and limits the growth by assumption. A lack of deposition by the precursor alone, or a window's upper end, is therefore no sign that it's stable. In the other limit, if its carbon can also become graphite with no barrier, which may be too easy, the precursor alone first goes on depositing at 275 °C in rev-vdW-DF2. Only bare C atoms and chains become graphite, so any other fragments can jam the face, and delay that by over 100 K. RuO2 leaves as fast as its vapour pressure in the model allows at 500 °C in RPBE. That rate is an upper bound, and the pressure can be several powers of ten off, so any etching, onset or end of growth there is unsure. Such swings need the model's uniform layer, and may not be real."}, {"member": "Ru(dmpd)2", "note": "None up to 923 K in RPBE. With shared crowding, 848 K. How much of it would form wasn't calculated. At 325 °C rev-vdW-DF2 favours solid C after Ru(dmpd)2, by 0.84 eV an atom; and RuO2 after O2, by 0.66 eV an atom; and RuO2 after NH3, by 0.37 eV an atom. The model keeps such atoms on top, for another dose to remove, so a real film may be less pure, or that solid. The precursor's carbon has no sink in the model's main runs, so any that stays shuts the face, and limits the growth by assumption. A lack of deposition by the precursor alone, or a window's upper end, is therefore no sign that it's stable. Only bare C atoms and chains become graphite, so any other fragments can jam the face, and delay that by over 100 K. RuO2 leaves as fast as its vapour pressure in the model allows at 500 °C in RPBE. That rate is an upper bound, and the pressure can be several powers of ten off, so any etching, onset or end of growth there is unsure. Up to 400 °C the film is etched as RuO4 in only some functionals (350 to 400 °C in RPBE), so that may be their error.", "rev-vdW-DF2": 498.0, "r²SCAN+rVV10": 598.0}, {"member": "Ru(hfac)2(CO)2", "note": "None up to 923 K in RPBE. With shared crowding, 923 K. At 575 °C rev-vdW-DF2 favours solid RuO2 after O2, by 0.45 eV an atom. The model keeps such atoms on top, for another dose to remove, so a real film may be less pure, or that solid. The precursor's carbon has no sink in the model's main runs, so any that stays shuts the face, and limits the growth by assumption. A lack of deposition by the precursor alone, or a window's upper end, is therefore no sign that it's stable. In the other limit, if its carbon can also become graphite with no barrier, which may be too easy, the precursor alone still stops up to 650 °C in rev-vdW-DF2. Other residues, or fragments that don't reach bare C, can still shut the face, so that is no sign of stability either. RuO2 leaves as fast as its vapour pressure in the model allows at 500 °C in RPBE. That rate is an upper bound, and the pressure can be several powers of ten off, so any etching, onset or end of growth there is unsure. Up to 400 °C the film is etched as RuO4 in only some functionals (350 to 400 °C in RPBE), so that may be their error.", "rev-vdW-DF2": 848.0, "r²SCAN+rVV10": 898.0, "optB88-vdW": 848.0}, {"member": "Ru(tmm)(CO)3", "note": "With shared crowding, none. At 250 °C rev-vdW-DF2 favours solid C after Ru(tmm)(CO)3, by 1.01 eV an atom; and RuO2 after O2, by 0.72 eV an atom; and RuO2 after NH3, by 0.48 eV an atom. The model keeps such atoms on top, for another dose to remove, so a real film may be less pure, or that solid. The precursor's carbon has no sink in the model's main runs, so any that stays shuts the face, and limits the growth by assumption. A lack of deposition by the precursor alone, or a window's upper end, is therefore no sign that it's stable. In the other limit, if its carbon can also become graphite with no barrier, which may be too easy, the precursor alone first goes on depositing at 300 °C in rev-vdW-DF2. Only bare C atoms and chains become graphite, so any other fragments can jam the face, and delay that by over 100 K. RuO2 leaves as fast as its vapour pressure in the model allows at 500 °C in RPBE. That rate is an upper bound, and the pressure can be several powers of ten off, so any etching, onset or end of growth there is unsure.", "r²SCAN+rVV10": 423.0, "RPBE": 423.0}, {"member": "Ru3(CO)12", "note": "Perhaps lower in rev-vdW-DF2 and RPBE. With shared crowding, none. How much of it would form wasn't calculated. At 75 °C rev-vdW-DF2 favours solid RuO2 after O2, by 0.86 eV an atom; and RuO2 after NH3, by 0.71 eV an atom. The model keeps such atoms on top, for another dose to remove, so a real film may be less pure, or that solid. The precursor's carbon has no sink in the model's main runs, so any that stays shuts the face, and limits the growth by assumption. A lack of deposition by the precursor alone, or a window's upper end, is therefore no sign that it's stable. In the other limit, if its carbon can also become graphite with no barrier, which may be too easy, the precursor alone first goes on depositing at 100 °C in rev-vdW-DF2. Only bare C atoms and chains become graphite, so any other fragments can jam the face, and delay that by over 100 K. RuO2 leaves as fast as its vapour pressure in the model allows at 500 °C in RPBE. That rate is an upper bound, and the pressure can be several powers of ten off, so any etching, onset or end of growth there is unsure.", "optB88-vdW": 348.0}, {"member": "RuCl4", "note": "None up to 923 K in r²SCAN+rVV10, optB88-vdW and RPBE. With shared crowding, 848 K. The cycles already deposit from 623 K in rev-vdW-DF2 (solid RuO2), 673 K in r²SCAN+rVV10 (solid RuO2) and 648 K in optB88-vdW (solid RuO2), and only the favouring of that solid keeps this from counting. How much of it would form wasn't calculated. RuCl3 (which is assumed to be as volatile as RuI3) or RuO2 leaves as fast as its vapour pressure in the model allows at 400 to 600 °C in rev-vdW-DF2; 350 to 600 °C in r²SCAN+rVV10; 425 to 625 °C in optB88-vdW; 500 °C in RPBE. That rate is an upper bound, and the pressure can be several powers of ten off, so any etching, onset or end of growth there is unsure. Each functional takes free RuCl4 at its own lowest spin, with 0 unpaired electrons in rev-vdW-DF2, but 4 in r²SCAN+rVV10. On the face they all began from rev-vdW-DF2's spin, so one that favours another may bind it too weakly, by up to several tenths of an eV. Up to 400 °C the film is etched as RuO4 in only some functionals (350 °C in RPBE), so that may be their error. Up to 400 °C the film is etched as RuCl3 (which is assumed to be as volatile as RuI3) in only some functionals (375 to 400 °C in RPBE), so that may be their error.", "rev-vdW-DF2": 773.0}, {"member": "RuCp2", "note": "None up to 923 K in RPBE. With shared crowding, 748 K. The cycles already deposit from 548 K in r²SCAN+rVV10 (solid RuO2) and 498 K in optB88-vdW (solid RuO2), and only the favouring of that solid keeps this from counting. How much of it would form wasn't calculated. At 350 °C rev-vdW-DF2 favours solid C after RuCp2, by 0.75 eV an atom; and RuO2 after O2, by 0.64 eV an atom; and RuO2 after NH3, by 0.34 eV an atom. The model keeps such atoms on top, for another dose to remove, so a real film may be less pure, or that solid. The precursor's carbon has no sink in the model's main runs, so any that stays shuts the face, and limits the growth by assumption. A lack of deposition by the precursor alone, or a window's upper end, is therefore no sign that it's stable. In the other limit, if its carbon can also become graphite with no barrier, which may be too easy, the precursor alone first goes on depositing at 375 °C in rev-vdW-DF2. Only bare C atoms and chains become graphite, so any other fragments can jam the face, and delay that by over 100 K. RuO2 leaves as fast as its vapour pressure in the model allows at 500 °C in RPBE. That rate is an upper bound, and the pressure can be several powers of ten off, so any etching, onset or end of growth there is unsure. Such swings need the model's uniform layer, and may not be real. Up to 400 °C the film is etched as RuO4 in only some functionals (350 to 400 °C in RPBE), so that may be their error.", "r²SCAN+rVV10": 623.0, "optB88-vdW": 648.0}, {"member": "RuH2(PF3)4", "note": "None up to 923 K in RPBE. Perhaps lower in r²SCAN+rVV10. With shared crowding, 898 K. How much of it would form wasn't calculated. RuO2 leaves as fast as its vapour pressure in the model allows at 500 °C in RPBE. That rate is an upper bound, and the pressure can be several powers of ten off, so any etching, onset or end of growth there is unsure. Only thresholds tell the two apart, so it may still rise in step with the dose. At 250 °C in optB88-vdW the cycles don't settle, but swing, and their mean is given. Such swings need the model's uniform layer, and may not be real. Up to 400 °C the film is etched as RuO4 in only some functionals (350 to 400 °C in RPBE), so that may be their error.", "rev-vdW-DF2": 923.0, "optB88-vdW": 423.0}, {"member": "[RuCl2(CO)3]2", "note": "None up to 923 K in RPBE. With shared crowding, 798 K. The cycles already deposit from 648 K in rev-vdW-DF2 (solid RuO2), 698 K in r²SCAN+rVV10 (solid RuO2) and 648 K in optB88-vdW (solid RuO2), and only the favouring of that solid keeps this from counting. How much of it would form wasn't calculated. The precursor's carbon has no sink in the model's main runs, so any that stays shuts the face, and limits the growth by assumption. A lack of deposition by the precursor alone, or a window's upper end, is therefore no sign that it's stable. In the other limit, if its carbon can also become graphite with no barrier, which may be too easy, the precursor alone first goes on depositing at 300 °C in rev-vdW-DF2. Only bare C atoms and chains become graphite, so any other fragments can jam the face, and delay that by over 100 K. RuCl3 (which is assumed to be as volatile as RuI3) or RuO2 leaves as fast as its vapour pressure in the model allows at 425 to 475 °C in rev-vdW-DF2; 375 to 550 °C in r²SCAN+rVV10; 425 to 525 °C in optB88-vdW; 500 °C in RPBE. That rate is an upper bound, and the pressure can be several powers of ten off, so any etching, onset or end of growth there is unsure. Up to 400 °C the film is etched as RuO4 in only some functionals (350 to 400 °C in RPBE), so that may be their error.", "rev-vdW-DF2": 698.0, "r²SCAN+rVV10": 773.0, "optB88-vdW": 773.0}]}, {"quantity": "the lowest temperature at which the precursor by itself goes on depositing its metal, or a carbide, nitride, oxide or phosphide of it, in K", "methods_and_checks": ["Our own mean-field simulations of thermal ALD on one face of the film, every 25 °C from 50 to 650 °C, with rate constants from plane-wave DFT: rev-vdW-DF2's structures and vibrations, and each functional's single points. Doses are 10 Pa of the precursor for 2 s and 100 Pa of each co-reactant for 10 s. optB88-vdW is close kin to rev-vdW-DF2, and RPBE has no dispersion, which can give a molecule a false barrier to landing. The model has only the film's own surface and buries free carbon only where a quantity says so, so it can miss the decomposition that ends a real window. It assumes that by-products never return, so that an uphill cycle can run, that a dose of Si or B limits itself, and that just one layer of a compound film can react in a cycle, and mixes freely. It also assumes that H and a co-reactant's own species don't crowd the precursor's, though in DFT's layers they do. Many windows rest on that, so a note gives rev-vdW-DF2's value with shared crowding where it differs. Each cycle has its own list of steps, whose choice can change a carbon-bearing precursor's growth hundreds of times, and decide whether there is any. A full layer can jam, since a step's products need their whole size in it, which can give a false lack of growth. Growth counts as the film's where it's near its composition, the precursor doesn't go on depositing with its residues, and no one foreign solid stays favoured, with over one atom a nm² of its foreign elements on the face, through all the doses (in unlimited growth, the precursor's) of the last cycle, or of most of the last ones where they swing. One usually is after some dose, so a real film may be impure. Growth doesn't count as self-limited where a longer dose of the precursor, or of a co-reactant with Al or Zn, was found to raise the deposit steeply, to several layers. All four functionals put every checked deposition from a halide, a carbonyl or RuO4 too far uphill, by about half of its enthalpy's mean size, so a lack of growth, or etching, may be false even where they agree. This model missed our pass mark against published processes (70% of each outcome right, and temperatures within 50 K, better than guessing their median and 75% in order). So did an earlier version, whose cases guided its changes. It ran at its own doses, on flat faces, and is fitted to no case, but wasn't built blind to any. Growth counted, self-limited or not, at any temperature that the paper tried, unless one foreign solid stayed favoured. The figures are rev-vdW-DF2's. Its new cases are too few for a pass. Of 6 processes that grew the metal, it grew it in 3, but all of those are just old cases with one more dose. In 6 that grew an oxide or a nitride, it grew no metal, but nothing else either. For 7 precursors, its temperatures of decomposition were a mean 219 K from the published ones (42% of the absolute temperature; +162 K with its sign), or 120 K (23%; +40 K) if their carbon can become graphite, against 85 K for guessing their median. Many of the published ones are only upper bounds, and one is disputed. On the old cases, which are no test of the changes, it grew the metal in 19 of the 24 that did (RPBE in 4, and rev-vdW-DF2 in 2 if every adsorbate crowds every other), and wrongly in 3 of the 11 that didn't. It was off by 78 K (16%; +58 K) in 18 lowest reported temperatures of growth, against 47 K for guessing, and by 267 K (50%; +255 K) in 8 of decomposition, or 126 K (24%; +37 K) with graphite, against 86 K. Temperatures outside 50 to 650 °C count as those ends, and without graphite 9 of the 15 precursors didn't decompose below 650 °C. Most of the processes that grew the metal burn the ligands of Ru, Rh or Ir, and none confirms the model's growth from a chloride, or of a silicide or an aluminide. The model also missed our pass mark on published processes for Co, Cu, Ni, Pt, W and four nitrides, with no silicide or aluminide among them. They were listed beforehand, but the model was then changed after runs on closely related cycles, and a few weren't calculated. In rev-vdW-DF2 it grew the metal in 13 of 15 that did (7 if every adsorbate crowds every other, and 4 in RPBE), though two of those were only a Cu precursor's own decomposition. The count stayed at 13 until more of nitrogen's steps were added, which made it 14, but that came after these results had been seen, so the gain is no test. It grew the metal in just 2 of 12 more that had been set aside as poorer tests. It grew a conducting nitride in 2 of 10 that did, and only from 450 °C. Of 28 that gave an oxide, another nitride or nothing, it wrongly grew the conductor in 11 (4 with that crowding), and nothing in 14. With O₂ or O₃ as the only co-reactant, all 12 processes of Co, Cu, Ni and W really gave oxides, but it gave the metal in 7. It was off by a mean 122 K (23% of the absolute temperature; +89 K with its sign) in 11 lowest reported temperatures of growth, most of all on the nitrides, against 79 K for guessing their median. In 11 temperatures of decomposition, many only bounds and none on Cu or Ni, it was off by 264 K (51%; +264 K), or 135 K (26%; +84 K) with graphite, against 66 K. Those figures count as 650 °C the 2 that didn't grow below that, and the 7 that didn't decompose (1 with graphite)."], "members": [{"member": "Ru(C2H5)Cp(CO)2", "note": "No temperature can be given in rev-vdW-DF2, r²SCAN+rVV10, optB88-vdW and RPBE. The precursor's carbon has no sink in the model's main runs, so any that stays shuts the face, and limits the growth by assumption. A lack of deposition by the precursor alone, or a window's upper end, is therefore no sign that it's stable. In the other limit, if its carbon can also become graphite with no barrier, which may be too easy, the precursor alone first goes on depositing at 375 °C in rev-vdW-DF2. Only bare C atoms and chains become graphite, so any other fragments can jam the face, and delay that by over 100 K."}, {"member": "Ru(C6H6)(chd)", "note": "No temperature can be given in RPBE. Perhaps lower in rev-vdW-DF2, r²SCAN+rVV10 and optB88-vdW. Its outcome depends on steps whose tops weren't found. The precursor's carbon has no sink in the model's main runs, so any that stays shuts the face, and limits the growth by assumption. A lack of deposition by the precursor alone, or a window's upper end, is therefore no sign that it's stable. In the other limit, if its carbon can also become graphite with no barrier, which may be too easy, the precursor alone first goes on depositing at 50 °C in rev-vdW-DF2. Only bare C atoms and chains become graphite, so any other fragments can jam the face, and delay that by over 100 K."}, {"member": "Ru(C6H6)(tmm)", "note": "No temperature can be given in rev-vdW-DF2, r²SCAN+rVV10, optB88-vdW and RPBE. The precursor's carbon has no sink in the model's main runs, so any that stays shuts the face, and limits the growth by assumption. A lack of deposition by the precursor alone, or a window's upper end, is therefore no sign that it's stable. In the other limit, if its carbon can also become graphite with no barrier, which may be too easy, the precursor alone first goes on depositing at 275 °C in rev-vdW-DF2. Only bare C atoms and chains become graphite, so any other fragments can jam the face, and delay that by over 100 K."}, {"member": "Ru(CH2CHCH2)2(cod)", "note": "No temperature can be given in rev-vdW-DF2, r²SCAN+rVV10, optB88-vdW and RPBE. The precursor's carbon has no sink in the model's main runs, so any that stays shuts the face, and limits the growth by assumption. A lack of deposition by the precursor alone, or a window's upper end, is therefore no sign that it's stable. In the other limit, if its carbon can also become graphite with no barrier, which may be too easy, the precursor alone first goes on depositing at 350 °C in rev-vdW-DF2. Only bare C atoms and chains become graphite, so any other fragments can jam the face, and delay that by over 100 K."}, {"member": "Ru(CH2CHCHCH2)(CO)3", "note": "No temperature can be given in r²SCAN+rVV10 and RPBE. With shared crowding, 873 K. As the precursor lands, a ligand already lets go of much of its hold on the metal, so its binding includes that, and its first barriers aren't those of the whole molecule. Whether a search finds such a form is partly chance, and can make similar precursors' binding differ by over 2 eV. The precursor's carbon has no sink in the model's main runs, so any that stays shuts the face, and limits the growth by assumption. A lack of deposition by the precursor alone, or a window's upper end, is therefore no sign that it's stable. In the other limit, if its carbon can also become graphite with no barrier, which may be too easy, the precursor alone first goes on depositing at 250 °C in rev-vdW-DF2. Only bare C atoms and chains become graphite, so any other fragments can jam the face, and delay that by over 100 K.", "rev-vdW-DF2": 898.0, "optB88-vdW": 848.0}, {"member": "Ru(CH2CHCHCH2)(PhEt)", "note": "No temperature can be given in rev-vdW-DF2, r²SCAN+rVV10, optB88-vdW and RPBE. As the precursor lands, a ligand already lets go of much of its hold on the metal, so its binding includes that, and its first barriers aren't those of the whole molecule. Whether a search finds such a form is partly chance, and can make similar precursors' binding differ by over 2 eV. The precursor's carbon has no sink in the model's main runs, so any that stays shuts the face, and limits the growth by assumption. A lack of deposition by the precursor alone, or a window's upper end, is therefore no sign that it's stable. Only bare C atoms and chains become graphite, so any other fragments can jam the face, and delay that by over 100 K."}, {"member": "Ru(CH3)Cp(CO)2", "note": "No temperature can be given in rev-vdW-DF2, r²SCAN+rVV10, optB88-vdW and RPBE. The precursor's carbon has no sink in the model's main runs, so any that stays shuts the face, and limits the growth by assumption. A lack of deposition by the precursor alone, or a window's upper end, is therefore no sign that it's stable. In the other limit, if its carbon can also become graphite with no barrier, which may be too easy, the precursor alone first goes on depositing at 400 °C in rev-vdW-DF2. Only bare C atoms and chains become graphite, so any other fragments can jam the face, and delay that by over 100 K."}, {"member": "Ru(CO)5", "note": "Perhaps lower in optB88-vdW and RPBE. The precursor's carbon has no sink in the model's main runs, so any that stays shuts the face, and limits the growth by assumption. A lack of deposition by the precursor alone, or a window's upper end, is therefore no sign that it's stable. In the other limit, if its carbon can also become graphite with no barrier, which may be too easy, the precursor alone first goes on depositing at 75 °C in rev-vdW-DF2. Only bare C atoms and chains become graphite, so any other fragments can jam the face, and delay that by over 100 K.", "rev-vdW-DF2": 348.0, "r²SCAN+rVV10": 398.0}, {"member": "Ru(EtCp)(dmpd)", "note": "No temperature can be given in rev-vdW-DF2, r²SCAN+rVV10, optB88-vdW and RPBE. The precursor's carbon has no sink in the model's main runs, so any that stays shuts the face, and limits the growth by assumption. A lack of deposition by the precursor alone, or a window's upper end, is therefore no sign that it's stable. In the other limit, if its carbon can also become graphite with no barrier, which may be too easy, the precursor alone first goes on depositing at 250 °C in rev-vdW-DF2. Only bare C atoms and chains become graphite, so any other fragments can jam the face, and delay that by over 100 K."}, {"member": "Ru(EtCp)2", "note": "No temperature can be given in rev-vdW-DF2, r²SCAN+rVV10, optB88-vdW and RPBE. The precursor's carbon has no sink in the model's main runs, so any that stays shuts the face, and limits the growth by assumption. A lack of deposition by the precursor alone, or a window's upper end, is therefore no sign that it's stable. In the other limit, if its carbon can also become graphite with no barrier, which may be too easy, the precursor alone first goes on depositing at 250 °C in rev-vdW-DF2. Only bare C atoms and chains become graphite, so any other fragments can jam the face, and delay that by over 100 K."}, {"member": "Ru(Me-amd)2(CO)2", "note": "No temperature can be given in rev-vdW-DF2, r²SCAN+rVV10, optB88-vdW and RPBE. As the precursor lands, a ligand already lets go of much of its hold on the metal, so its binding includes that, and its first barriers aren't those of the whole molecule. Whether a search finds such a form is partly chance, and can make similar precursors' binding differ by over 2 eV. The precursor's carbon has no sink in the model's main runs, so any that stays shuts the face, and limits the growth by assumption. A lack of deposition by the precursor alone, or a window's upper end, is therefore no sign that it's stable. Only bare C atoms and chains become graphite, so any other fragments can jam the face, and delay that by over 100 K."}, {"member": "Ru(MeCp)2", "note": "No temperature can be given in rev-vdW-DF2, r²SCAN+rVV10, optB88-vdW and RPBE. The precursor's carbon has no sink in the model's main runs, so any that stays shuts the face, and limits the growth by assumption. A lack of deposition by the precursor alone, or a window's upper end, is therefore no sign that it's stable. In the other limit, if its carbon can also become graphite with no barrier, which may be too easy, the precursor alone first goes on depositing at 375 °C in rev-vdW-DF2. Only bare C atoms and chains become graphite, so any other fragments can jam the face, and delay that by over 100 K."}, {"member": "Ru(PF3)5", "note": "None up to 923 K in rev-vdW-DF2 and RPBE.", "r²SCAN+rVV10": 748.0, "optB88-vdW": 648.0}, {"member": "Ru(PhEt)(chd)", "note": "No temperature can be given in rev-vdW-DF2, r²SCAN+rVV10 and RPBE. The precursor's carbon has no sink in the model's main runs, so any that stays shuts the face, and limits the growth by assumption. A lack of deposition by the precursor alone, or a window's upper end, is therefore no sign that it's stable. In the other limit, if its carbon can also become graphite with no barrier, which may be too easy, the precursor alone first goes on depositing at 225 °C in rev-vdW-DF2. Only bare C atoms and chains become graphite, so any other fragments can jam the face, and delay that by over 100 K.", "optB88-vdW": 773.0}, {"member": "Ru(acac)2(CO)2", "note": "No temperature can be given in rev-vdW-DF2, r²SCAN+rVV10, optB88-vdW and RPBE. The precursor's carbon has no sink in the model's main runs, so any that stays shuts the face, and limits the growth by assumption. A lack of deposition by the precursor alone, or a window's upper end, is therefore no sign that it's stable. Only bare C atoms and chains become graphite, so any other fragments can jam the face, and delay that by over 100 K."}, {"member": "Ru(acac)3", "note": "No temperature can be given in rev-vdW-DF2, r²SCAN+rVV10, optB88-vdW and RPBE. The precursor's carbon has no sink in the model's main runs, so any that stays shuts the face, and limits the growth by assumption. A lack of deposition by the precursor alone, or a window's upper end, is therefore no sign that it's stable. Only bare C atoms and chains become graphite, so any other fragments can jam the face, and delay that by over 100 K."}, {"member": "Ru(chd)(CO)3", "note": "The precursor's carbon has no sink in the model's main runs, so any that stays shuts the face, and limits the growth by assumption. A lack of deposition by the precursor alone, or a window's upper end, is therefore no sign that it's stable. In the other limit, if its carbon can also become graphite with no barrier, which may be too easy, the precursor alone first goes on depositing at 100 °C in rev-vdW-DF2. Only bare C atoms and chains become graphite, so any other fragments can jam the face, and delay that by over 100 K.", "optB88-vdW": 348.0}, {"member": "Ru(cod)(CO)3", "note": "No temperature can be given in rev-vdW-DF2, r²SCAN+rVV10 and RPBE. The precursor's carbon has no sink in the model's main runs, so any that stays shuts the face, and limits the growth by assumption. A lack of deposition by the precursor alone, or a window's upper end, is therefore no sign that it's stable. In the other limit, if its carbon can also become graphite with no barrier, which may be too easy, the precursor alone first goes on depositing at 325 °C in rev-vdW-DF2. Only bare C atoms and chains become graphite, so any other fragments can jam the face, and delay that by over 100 K.", "optB88-vdW": 923.0}, {"member": "Ru(cymene)(chd)", "note": "No temperature can be given in rev-vdW-DF2, r²SCAN+rVV10, optB88-vdW and RPBE. The precursor's carbon has no sink in the model's main runs, so any that stays shuts the face, and limits the growth by assumption. A lack of deposition by the precursor alone, or a window's upper end, is therefore no sign that it's stable. In the other limit, if its carbon can also become graphite with no barrier, which may be too easy, the precursor alone first goes on depositing at 250 °C in rev-vdW-DF2. Only bare C atoms and chains become graphite, so any other fragments can jam the face, and delay that by over 100 K."}, {"member": "Ru(cymene)(tmm)", "note": "No temperature can be given in rev-vdW-DF2, r²SCAN+rVV10, optB88-vdW and RPBE. The precursor's carbon has no sink in the model's main runs, so any that stays shuts the face, and limits the growth by assumption. A lack of deposition by the precursor alone, or a window's upper end, is therefore no sign that it's stable. In the other limit, if its carbon can also become graphite with no barrier, which may be too easy, the precursor alone first goes on depositing at 250 °C in rev-vdW-DF2. Only bare C atoms and chains become graphite, so any other fragments can jam the face, and delay that by over 100 K."}, {"member": "Ru(dmbd)(CO)3", "note": "No temperature can be given in RPBE. With shared crowding, 673 K. The precursor's carbon has no sink in the model's main runs, so any that stays shuts the face, and limits the growth by assumption. A lack of deposition by the precursor alone, or a window's upper end, is therefore no sign that it's stable. In the other limit, if its carbon can also become graphite with no barrier, which may be too easy, the precursor alone first goes on depositing at 275 °C in rev-vdW-DF2. Only bare C atoms and chains become graphite, so any other fragments can jam the face, and delay that by over 100 K.", "rev-vdW-DF2": 698.0, "r²SCAN+rVV10": 723.0, "optB88-vdW": 673.0}, {"member": "Ru(dmpd)2", "note": "No temperature can be given in rev-vdW-DF2, r²SCAN+rVV10, optB88-vdW and RPBE. The precursor's carbon has no sink in the model's main runs, so any that stays shuts the face, and limits the growth by assumption. A lack of deposition by the precursor alone, or a window's upper end, is therefore no sign that it's stable. Only bare C atoms and chains become graphite, so any other fragments can jam the face, and delay that by over 100 K."}, {"member": "Ru(hfac)2(CO)2", "note": "No temperature can be given in rev-vdW-DF2, r²SCAN+rVV10, optB88-vdW and RPBE. The precursor's carbon has no sink in the model's main runs, so any that stays shuts the face, and limits the growth by assumption. A lack of deposition by the precursor alone, or a window's upper end, is therefore no sign that it's stable. In the other limit, if its carbon can also become graphite with no barrier, which may be too easy, the precursor alone still stops up to 650 °C in rev-vdW-DF2. Other residues, or fragments that don't reach bare C, can still shut the face, so that is no sign of stability either."}, {"member": "Ru(tmm)(CO)3", "note": "No temperature can be given in RPBE. With shared crowding, 598 K. The precursor's carbon has no sink in the model's main runs, so any that stays shuts the face, and limits the growth by assumption. A lack of deposition by the precursor alone, or a window's upper end, is therefore no sign that it's stable. In the other limit, if its carbon can also become graphite with no barrier, which may be too easy, the precursor alone first goes on depositing at 300 °C in rev-vdW-DF2. Only bare C atoms and chains become graphite, so any other fragments can jam the face, and delay that by over 100 K.", "rev-vdW-DF2": 623.0, "r²SCAN+rVV10": 648.0, "optB88-vdW": 598.0}, {"member": "Ru3(CO)12", "note": "Perhaps lower in RPBE. The precursor's carbon has no sink in the model's main runs, so any that stays shuts the face, and limits the growth by assumption. A lack of deposition by the precursor alone, or a window's upper end, is therefore no sign that it's stable. In the other limit, if its carbon can also become graphite with no barrier, which may be too easy, the precursor alone first goes on depositing at 100 °C in rev-vdW-DF2. Only bare C atoms and chains become graphite, so any other fragments can jam the face, and delay that by over 100 K.", "r²SCAN+rVV10": 398.0, "optB88-vdW": 348.0}, {"member": "RuCl4", "note": "RuCl3 (which is assumed to be as volatile as RuI3) leaves as fast as its vapour pressure in the model allows at 400 to 575 °C in rev-vdW-DF2; 350 to 600 °C in r²SCAN+rVV10; 425 to 625 °C in optB88-vdW. That rate is an upper bound, and the pressure can be several powers of ten off, so any etching, onset or end of growth there is unsure. Each functional takes free RuCl4 at its own lowest spin, with 0 unpaired electrons in rev-vdW-DF2, but 4 in r²SCAN+rVV10. On the face they all began from rev-vdW-DF2's spin, so one that favours another may bind it too weakly, by up to several tenths of an eV.", "rev-vdW-DF2": 498.0, "optB88-vdW": 498.0, "RPBE": 698.0}, {"member": "RuCp2", "note": "No temperature can be given in rev-vdW-DF2, r²SCAN+rVV10, optB88-vdW and RPBE. The precursor's carbon has no sink in the model's main runs, so any that stays shuts the face, and limits the growth by assumption. A lack of deposition by the precursor alone, or a window's upper end, is therefore no sign that it's stable. In the other limit, if its carbon can also become graphite with no barrier, which may be too easy, the precursor alone first goes on depositing at 375 °C in rev-vdW-DF2. Only bare C atoms and chains become graphite, so any other fragments can jam the face, and delay that by over 100 K."}, {"member": "RuH2(PF3)4", "note": "None up to 923 K in RPBE. Perhaps lower in rev-vdW-DF2, r²SCAN+rVV10 and optB88-vdW."}, {"member": "[RuCl2(CO)3]2", "note": "The precursor's carbon has no sink in the model's main runs, so any that stays shuts the face, and limits the growth by assumption. A lack of deposition by the precursor alone, or a window's upper end, is therefore no sign that it's stable. In the other limit, if its carbon can also become graphite with no barrier, which may be too easy, the precursor alone first goes on depositing at 300 °C in rev-vdW-DF2. Only bare C atoms and chains become graphite, so any other fragments can jam the face, and delay that by over 100 K. RuCl3 (which is assumed to be as volatile as RuI3) leaves as fast as its vapour pressure in the model allows at 425 to 475 °C in rev-vdW-DF2; 375 to 550 °C in r²SCAN+rVV10; 425 to 525 °C in optB88-vdW. That rate is an upper bound, and the pressure can be several powers of ten off, so any etching, onset or end of growth there is unsure.", "r²SCAN+rVV10": 623.0, "optB88-vdW": 598.0, "RPBE": 623.0}]}, {"quantity": "the lowest temperature at which one dose of the precursor by itself leaves a C atom a nm² in broken ligands, in K", "methods_and_checks": ["Our own mean-field simulations of thermal ALD on one face of the film, every 25 °C from 50 to 650 °C, with rate constants from plane-wave DFT: rev-vdW-DF2's structures and vibrations, and each functional's single points. Doses are 10 Pa of the precursor for 2 s and 100 Pa of each co-reactant for 10 s. optB88-vdW is close kin to rev-vdW-DF2, and RPBE has no dispersion, which can give a molecule a false barrier to landing. The model has only the film's own surface and buries free carbon only where a quantity says so, so it can miss the decomposition that ends a real window. It assumes that by-products never return, so that an uphill cycle can run, that a dose of Si or B limits itself, and that just one layer of a compound film can react in a cycle, and mixes freely. It also assumes that H and a co-reactant's own species don't crowd the precursor's, though in DFT's layers they do. Many windows rest on that, so a note gives rev-vdW-DF2's value with shared crowding where it differs. Each cycle has its own list of steps, whose choice can change a carbon-bearing precursor's growth hundreds of times, and decide whether there is any. A full layer can jam, since a step's products need their whole size in it, which can give a false lack of growth. Growth counts as the film's where it's near its composition, the precursor doesn't go on depositing with its residues, and no one foreign solid stays favoured, with over one atom a nm² of its foreign elements on the face, through all the doses (in unlimited growth, the precursor's) of the last cycle, or of most of the last ones where they swing. One usually is after some dose, so a real film may be impure. Growth doesn't count as self-limited where a longer dose of the precursor, or of a co-reactant with Al or Zn, was found to raise the deposit steeply, to several layers. All four functionals put every checked deposition from a halide, a carbonyl or RuO4 too far uphill, by about half of its enthalpy's mean size, so a lack of growth, or etching, may be false even where they agree. This model missed our pass mark against published processes (70% of each outcome right, and temperatures within 50 K, better than guessing their median and 75% in order). So did an earlier version, whose cases guided its changes. It ran at its own doses, on flat faces, and is fitted to no case, but wasn't built blind to any. Growth counted, self-limited or not, at any temperature that the paper tried, unless one foreign solid stayed favoured. The figures are rev-vdW-DF2's. Its new cases are too few for a pass. Of 6 processes that grew the metal, it grew it in 3, but all of those are just old cases with one more dose. In 6 that grew an oxide or a nitride, it grew no metal, but nothing else either. For 7 precursors, its temperatures of decomposition were a mean 219 K from the published ones (42% of the absolute temperature; +162 K with its sign), or 120 K (23%; +40 K) if their carbon can become graphite, against 85 K for guessing their median. Many of the published ones are only upper bounds, and one is disputed. On the old cases, which are no test of the changes, it grew the metal in 19 of the 24 that did (RPBE in 4, and rev-vdW-DF2 in 2 if every adsorbate crowds every other), and wrongly in 3 of the 11 that didn't. It was off by 78 K (16%; +58 K) in 18 lowest reported temperatures of growth, against 47 K for guessing, and by 267 K (50%; +255 K) in 8 of decomposition, or 126 K (24%; +37 K) with graphite, against 86 K. Temperatures outside 50 to 650 °C count as those ends, and without graphite 9 of the 15 precursors didn't decompose below 650 °C. Most of the processes that grew the metal burn the ligands of Ru, Rh or Ir, and none confirms the model's growth from a chloride, or of a silicide or an aluminide. The model also missed our pass mark on published processes for Co, Cu, Ni, Pt, W and four nitrides, with no silicide or aluminide among them. They were listed beforehand, but the model was then changed after runs on closely related cycles, and a few weren't calculated. In rev-vdW-DF2 it grew the metal in 13 of 15 that did (7 if every adsorbate crowds every other, and 4 in RPBE), though two of those were only a Cu precursor's own decomposition. The count stayed at 13 until more of nitrogen's steps were added, which made it 14, but that came after these results had been seen, so the gain is no test. It grew the metal in just 2 of 12 more that had been set aside as poorer tests. It grew a conducting nitride in 2 of 10 that did, and only from 450 °C. Of 28 that gave an oxide, another nitride or nothing, it wrongly grew the conductor in 11 (4 with that crowding), and nothing in 14. With O₂ or O₃ as the only co-reactant, all 12 processes of Co, Cu, Ni and W really gave oxides, but it gave the metal in 7. It was off by a mean 122 K (23% of the absolute temperature; +89 K with its sign) in 11 lowest reported temperatures of growth, most of all on the nitrides, against 79 K for guessing their median. In 11 temperatures of decomposition, many only bounds and none on Cu or Ni, it was off by 264 K (51%; +264 K), or 135 K (26%; +84 K) with graphite, against 66 K. Those figures count as 650 °C the 2 that didn't grow below that, and the 7 that didn't decompose (1 with graphite)."], "members": [{"member": "Ru(C2H5)Cp(CO)2", "note": "Perhaps lower in rev-vdW-DF2, r²SCAN+rVV10, optB88-vdW and RPBE. The precursor's carbon has no sink in the model's main runs, so any that stays shuts the face, and limits the growth by assumption. A lack of deposition by the precursor alone, or a window's upper end, is therefore no sign that it's stable. In the other limit, if its carbon can also become graphite with no barrier, which may be too easy, the precursor alone first goes on depositing at 375 °C in rev-vdW-DF2. Only bare C atoms and chains become graphite, so any other fragments can jam the face, and delay that by over 100 K."}, {"member": "Ru(C6H6)(chd)", "note": "None up to 923 K in RPBE. Perhaps lower in rev-vdW-DF2, r²SCAN+rVV10 and optB88-vdW. Its outcome depends on steps whose tops weren't found. The precursor's carbon has no sink in the model's main runs, so any that stays shuts the face, and limits the growth by assumption. A lack of deposition by the precursor alone, or a window's upper end, is therefore no sign that it's stable. In the other limit, if its carbon can also become graphite with no barrier, which may be too easy, the precursor alone first goes on depositing at 50 °C in rev-vdW-DF2. Only bare C atoms and chains become graphite, so any other fragments can jam the face, and delay that by over 100 K."}, {"member": "Ru(C6H6)(tmm)", "note": "None up to 923 K in RPBE. Perhaps lower in rev-vdW-DF2, r²SCAN+rVV10 and optB88-vdW. The precursor's carbon has no sink in the model's main runs, so any that stays shuts the face, and limits the growth by assumption. A lack of deposition by the precursor alone, or a window's upper end, is therefore no sign that it's stable. In the other limit, if its carbon can also become graphite with no barrier, which may be too easy, the precursor alone first goes on depositing at 275 °C in rev-vdW-DF2. Only bare C atoms and chains become graphite, so any other fragments can jam the face, and delay that by over 100 K."}, {"member": "Ru(CH2CHCH2)2(cod)", "note": "None up to 923 K in RPBE. Perhaps lower in rev-vdW-DF2, r²SCAN+rVV10 and optB88-vdW. The precursor's carbon has no sink in the model's main runs, so any that stays shuts the face, and limits the growth by assumption. A lack of deposition by the precursor alone, or a window's upper end, is therefore no sign that it's stable. In the other limit, if its carbon can also become graphite with no barrier, which may be too easy, the precursor alone first goes on depositing at 350 °C in rev-vdW-DF2. Only bare C atoms and chains become graphite, so any other fragments can jam the face, and delay that by over 100 K."}, {"member": "Ru(CH2CHCHCH2)(CO)3", "note": "Perhaps lower in rev-vdW-DF2, r²SCAN+rVV10, optB88-vdW and RPBE. As the precursor lands, a ligand already lets go of much of its hold on the metal, so its binding includes that, and its first barriers aren't those of the whole molecule. Whether a search finds such a form is partly chance, and can make similar precursors' binding differ by over 2 eV. The precursor's carbon has no sink in the model's main runs, so any that stays shuts the face, and limits the growth by assumption. A lack of deposition by the precursor alone, or a window's upper end, is therefore no sign that it's stable. In the other limit, if its carbon can also become graphite with no barrier, which may be too easy, the precursor alone first goes on depositing at 250 °C in rev-vdW-DF2. Only bare C atoms and chains become graphite, so any other fragments can jam the face, and delay that by over 100 K."}, {"member": "Ru(CH2CHCHCH2)(PhEt)", "note": "Perhaps lower in rev-vdW-DF2, r²SCAN+rVV10, optB88-vdW and RPBE. As the precursor lands, a ligand already lets go of much of its hold on the metal, so its binding includes that, and its first barriers aren't those of the whole molecule. Whether a search finds such a form is partly chance, and can make similar precursors' binding differ by over 2 eV. The precursor's carbon has no sink in the model's main runs, so any that stays shuts the face, and limits the growth by assumption. A lack of deposition by the precursor alone, or a window's upper end, is therefore no sign that it's stable. Only bare C atoms and chains become graphite, so any other fragments can jam the face, and delay that by over 100 K."}, {"member": "Ru(CH3)Cp(CO)2", "note": "Perhaps lower in rev-vdW-DF2, r²SCAN+rVV10, optB88-vdW and RPBE. The precursor's carbon has no sink in the model's main runs, so any that stays shuts the face, and limits the growth by assumption. A lack of deposition by the precursor alone, or a window's upper end, is therefore no sign that it's stable. In the other limit, if its carbon can also become graphite with no barrier, which may be too easy, the precursor alone first goes on depositing at 400 °C in rev-vdW-DF2. Only bare C atoms and chains become graphite, so any other fragments can jam the face, and delay that by over 100 K."}, {"member": "Ru(CO)5", "note": "None up to 923 K in RPBE. The precursor's carbon has no sink in the model's main runs, so any that stays shuts the face, and limits the growth by assumption. A lack of deposition by the precursor alone, or a window's upper end, is therefore no sign that it's stable. In the other limit, if its carbon can also become graphite with no barrier, which may be too easy, the precursor alone first goes on depositing at 75 °C in rev-vdW-DF2. Only bare C atoms and chains become graphite, so any other fragments can jam the face, and delay that by over 100 K.", "rev-vdW-DF2": 848.0, "r²SCAN+rVV10": 898.0, "optB88-vdW": 848.0}, {"member": "Ru(EtCp)(dmpd)", "note": "None up to 923 K in RPBE. Perhaps lower in rev-vdW-DF2, r²SCAN+rVV10 and optB88-vdW. The precursor's carbon has no sink in the model's main runs, so any that stays shuts the face, and limits the growth by assumption. A lack of deposition by the precursor alone, or a window's upper end, is therefore no sign that it's stable. In the other limit, if its carbon can also become graphite with no barrier, which may be too easy, the precursor alone first goes on depositing at 250 °C in rev-vdW-DF2. Only bare C atoms and chains become graphite, so any other fragments can jam the face, and delay that by over 100 K."}, {"member": "Ru(EtCp)2", "note": "None up to 923 K in RPBE. Perhaps lower in rev-vdW-DF2, r²SCAN+rVV10 and optB88-vdW. The precursor's carbon has no sink in the model's main runs, so any that stays shuts the face, and limits the growth by assumption. A lack of deposition by the precursor alone, or a window's upper end, is therefore no sign that it's stable. In the other limit, if its carbon can also become graphite with no barrier, which may be too easy, the precursor alone first goes on depositing at 250 °C in rev-vdW-DF2. Only bare C atoms and chains become graphite, so any other fragments can jam the face, and delay that by over 100 K."}, {"member": "Ru(Me-amd)2(CO)2", "note": "Perhaps lower in rev-vdW-DF2, r²SCAN+rVV10, optB88-vdW and RPBE. As the precursor lands, a ligand already lets go of much of its hold on the metal, so its binding includes that, and its first barriers aren't those of the whole molecule. Whether a search finds such a form is partly chance, and can make similar precursors' binding differ by over 2 eV. The precursor's carbon has no sink in the model's main runs, so any that stays shuts the face, and limits the growth by assumption. A lack of deposition by the precursor alone, or a window's upper end, is therefore no sign that it's stable. Only bare C atoms and chains become graphite, so any other fragments can jam the face, and delay that by over 100 K."}, {"member": "Ru(MeCp)2", "note": "None up to 923 K in RPBE. Perhaps lower in rev-vdW-DF2, r²SCAN+rVV10 and optB88-vdW. The precursor's carbon has no sink in the model's main runs, so any that stays shuts the face, and limits the growth by assumption. A lack of deposition by the precursor alone, or a window's upper end, is therefore no sign that it's stable. In the other limit, if its carbon can also become graphite with no barrier, which may be too easy, the precursor alone first goes on depositing at 375 °C in rev-vdW-DF2. Only bare C atoms and chains become graphite, so any other fragments can jam the face, and delay that by over 100 K."}, {"member": "Ru(PhEt)(chd)", "note": "None up to 923 K in RPBE. Perhaps lower in rev-vdW-DF2, r²SCAN+rVV10 and optB88-vdW. The precursor's carbon has no sink in the model's main runs, so any that stays shuts the face, and limits the growth by assumption. A lack of deposition by the precursor alone, or a window's upper end, is therefore no sign that it's stable. In the other limit, if its carbon can also become graphite with no barrier, which may be too easy, the precursor alone first goes on depositing at 225 °C in rev-vdW-DF2. Only bare C atoms and chains become graphite, so any other fragments can jam the face, and delay that by over 100 K."}, {"member": "Ru(acac)2(CO)2", "note": "None up to 923 K in RPBE. Perhaps lower in rev-vdW-DF2, r²SCAN+rVV10 and optB88-vdW. The precursor's carbon has no sink in the model's main runs, so any that stays shuts the face, and limits the growth by assumption. A lack of deposition by the precursor alone, or a window's upper end, is therefore no sign that it's stable. Only bare C atoms and chains become graphite, so any other fragments can jam the face, and delay that by over 100 K."}, {"member": "Ru(acac)3", "note": "None up to 923 K in RPBE. Perhaps lower in rev-vdW-DF2, r²SCAN+rVV10 and optB88-vdW. The precursor's carbon has no sink in the model's main runs, so any that stays shuts the face, and limits the growth by assumption. A lack of deposition by the precursor alone, or a window's upper end, is therefore no sign that it's stable. Only bare C atoms and chains become graphite, so any other fragments can jam the face, and delay that by over 100 K."}, {"member": "Ru(chd)(CO)3", "note": "With shared crowding, 623 K. The precursor's carbon has no sink in the model's main runs, so any that stays shuts the face, and limits the growth by assumption. A lack of deposition by the precursor alone, or a window's upper end, is therefore no sign that it's stable. In the other limit, if its carbon can also become graphite with no barrier, which may be too easy, the precursor alone first goes on depositing at 100 °C in rev-vdW-DF2. Only bare C atoms and chains become graphite, so any other fragments can jam the face, and delay that by over 100 K.", "rev-vdW-DF2": 598.0, "r²SCAN+rVV10": 623.0}, {"member": "Ru(cod)(CO)3", "note": "Perhaps lower in rev-vdW-DF2, r²SCAN+rVV10, optB88-vdW and RPBE. The precursor's carbon has no sink in the model's main runs, so any that stays shuts the face, and limits the growth by assumption. A lack of deposition by the precursor alone, or a window's upper end, is therefore no sign that it's stable. In the other limit, if its carbon can also become graphite with no barrier, which may be too easy, the precursor alone first goes on depositing at 325 °C in rev-vdW-DF2. Only bare C atoms and chains become graphite, so any other fragments can jam the face, and delay that by over 100 K."}, {"member": "Ru(cymene)(chd)", "note": "None up to 923 K in RPBE. Perhaps lower in rev-vdW-DF2, r²SCAN+rVV10 and optB88-vdW. The precursor's carbon has no sink in the model's main runs, so any that stays shuts the face, and limits the growth by assumption. A lack of deposition by the precursor alone, or a window's upper end, is therefore no sign that it's stable. In the other limit, if its carbon can also become graphite with no barrier, which may be too easy, the precursor alone first goes on depositing at 250 °C in rev-vdW-DF2. Only bare C atoms and chains become graphite, so any other fragments can jam the face, and delay that by over 100 K."}, {"member": "Ru(cymene)(tmm)", "note": "None up to 923 K in RPBE. Perhaps lower in rev-vdW-DF2, r²SCAN+rVV10 and optB88-vdW. The precursor's carbon has no sink in the model's main runs, so any that stays shuts the face, and limits the growth by assumption. A lack of deposition by the precursor alone, or a window's upper end, is therefore no sign that it's stable. In the other limit, if its carbon can also become graphite with no barrier, which may be too easy, the precursor alone first goes on depositing at 250 °C in rev-vdW-DF2. Only bare C atoms and chains become graphite, so any other fragments can jam the face, and delay that by over 100 K."}, {"member": "Ru(dmbd)(CO)3", "note": "Perhaps lower in rev-vdW-DF2, r²SCAN+rVV10, optB88-vdW and RPBE. The precursor's carbon has no sink in the model's main runs, so any that stays shuts the face, and limits the growth by assumption. A lack of deposition by the precursor alone, or a window's upper end, is therefore no sign that it's stable. In the other limit, if its carbon can also become graphite with no barrier, which may be too easy, the precursor alone first goes on depositing at 275 °C in rev-vdW-DF2. Only bare C atoms and chains become graphite, so any other fragments can jam the face, and delay that by over 100 K."}, {"member": "Ru(dmpd)2", "note": "None up to 923 K in RPBE. Perhaps lower in rev-vdW-DF2, r²SCAN+rVV10 and optB88-vdW. The precursor's carbon has no sink in the model's main runs, so any that stays shuts the face, and limits the growth by assumption. A lack of deposition by the precursor alone, or a window's upper end, is therefore no sign that it's stable. Only bare C atoms and chains become graphite, so any other fragments can jam the face, and delay that by over 100 K."}, {"member": "Ru(hfac)2(CO)2", "note": "None up to 923 K in RPBE. Perhaps lower in optB88-vdW. The precursor's carbon has no sink in the model's main runs, so any that stays shuts the face, and limits the growth by assumption. A lack of deposition by the precursor alone, or a window's upper end, is therefore no sign that it's stable. In the other limit, if its carbon can also become graphite with no barrier, which may be too easy, the precursor alone still stops up to 650 °C in rev-vdW-DF2. Other residues, or fragments that don't reach bare C, can still shut the face, so that is no sign of stability either.", "rev-vdW-DF2": 348.0}, {"member": "Ru(tmm)(CO)3", "note": "Perhaps lower in rev-vdW-DF2, r²SCAN+rVV10, optB88-vdW and RPBE. The precursor's carbon has no sink in the model's main runs, so any that stays shuts the face, and limits the growth by assumption. A lack of deposition by the precursor alone, or a window's upper end, is therefore no sign that it's stable. In the other limit, if its carbon can also become graphite with no barrier, which may be too easy, the precursor alone first goes on depositing at 300 °C in rev-vdW-DF2. Only bare C atoms and chains become graphite, so any other fragments can jam the face, and delay that by over 100 K."}, {"member": "Ru3(CO)12", "note": "None up to 923 K in RPBE. The precursor's carbon has no sink in the model's main runs, so any that stays shuts the face, and limits the growth by assumption. A lack of deposition by the precursor alone, or a window's upper end, is therefore no sign that it's stable. In the other limit, if its carbon can also become graphite with no barrier, which may be too easy, the precursor alone first goes on depositing at 100 °C in rev-vdW-DF2. Only bare C atoms and chains become graphite, so any other fragments can jam the face, and delay that by over 100 K.", "rev-vdW-DF2": 848.0, "r²SCAN+rVV10": 898.0, "optB88-vdW": 848.0}, {"member": "RuCp2", "note": "None up to 923 K in RPBE. Perhaps lower in rev-vdW-DF2, r²SCAN+rVV10 and optB88-vdW. The precursor's carbon has no sink in the model's main runs, so any that stays shuts the face, and limits the growth by assumption. A lack of deposition by the precursor alone, or a window's upper end, is therefore no sign that it's stable. In the other limit, if its carbon can also become graphite with no barrier, which may be too easy, the precursor alone first goes on depositing at 375 °C in rev-vdW-DF2. Only bare C atoms and chains become graphite, so any other fragments can jam the face, and delay that by over 100 K."}, {"member": "[RuCl2(CO)3]2", "note": "None up to 923 K in rev-vdW-DF2, r²SCAN+rVV10, optB88-vdW and RPBE. The precursor's carbon has no sink in the model's main runs, so any that stays shuts the face, and limits the growth by assumption. A lack of deposition by the precursor alone, or a window's upper end, is therefore no sign that it's stable. In the other limit, if its carbon can also become graphite with no barrier, which may be too easy, the precursor alone first goes on depositing at 300 °C in rev-vdW-DF2. Only bare C atoms and chains become graphite, so any other fragments can jam the face, and delay that by over 100 K. RuCl3 (which is assumed to be as volatile as RuI3) leaves as fast as its vapour pressure in the model allows at 425 to 475 °C in rev-vdW-DF2; 375 to 550 °C in r²SCAN+rVV10; 425 to 525 °C in optB88-vdW. That rate is an upper bound, and the pressure can be several powers of ten off, so any etching, onset or end of growth there is unsure."}]}, {"quantity": "the lowest temperature at which the precursor by itself goes on depositing if its carbon can also become graphite with no barrier, in K", "methods_and_checks": ["Our own mean-field simulations of thermal ALD on one face of the film, every 25 °C from 50 to 650 °C, with rate constants from plane-wave DFT: rev-vdW-DF2's structures and vibrations, and each functional's single points. Doses are 10 Pa of the precursor for 2 s and 100 Pa of each co-reactant for 10 s. optB88-vdW is close kin to rev-vdW-DF2, and RPBE has no dispersion, which can give a molecule a false barrier to landing. The model has only the film's own surface and buries free carbon only where a quantity says so, so it can miss the decomposition that ends a real window. It assumes that by-products never return, so that an uphill cycle can run, that a dose of Si or B limits itself, and that just one layer of a compound film can react in a cycle, and mixes freely. It also assumes that H and a co-reactant's own species don't crowd the precursor's, though in DFT's layers they do. Many windows rest on that, so a note gives rev-vdW-DF2's value with shared crowding where it differs. Each cycle has its own list of steps, whose choice can change a carbon-bearing precursor's growth hundreds of times, and decide whether there is any. A full layer can jam, since a step's products need their whole size in it, which can give a false lack of growth. Growth counts as the film's where it's near its composition, the precursor doesn't go on depositing with its residues, and no one foreign solid stays favoured, with over one atom a nm² of its foreign elements on the face, through all the doses (in unlimited growth, the precursor's) of the last cycle, or of most of the last ones where they swing. One usually is after some dose, so a real film may be impure. Growth doesn't count as self-limited where a longer dose of the precursor, or of a co-reactant with Al or Zn, was found to raise the deposit steeply, to several layers. All four functionals put every checked deposition from a halide, a carbonyl or RuO4 too far uphill, by about half of its enthalpy's mean size, so a lack of growth, or etching, may be false even where they agree. This model missed our pass mark against published processes (70% of each outcome right, and temperatures within 50 K, better than guessing their median and 75% in order). So did an earlier version, whose cases guided its changes. It ran at its own doses, on flat faces, and is fitted to no case, but wasn't built blind to any. Growth counted, self-limited or not, at any temperature that the paper tried, unless one foreign solid stayed favoured. The figures are rev-vdW-DF2's. Its new cases are too few for a pass. Of 6 processes that grew the metal, it grew it in 3, but all of those are just old cases with one more dose. In 6 that grew an oxide or a nitride, it grew no metal, but nothing else either. For 7 precursors, its temperatures of decomposition were a mean 219 K from the published ones (42% of the absolute temperature; +162 K with its sign), or 120 K (23%; +40 K) if their carbon can become graphite, against 85 K for guessing their median. Many of the published ones are only upper bounds, and one is disputed. On the old cases, which are no test of the changes, it grew the metal in 19 of the 24 that did (RPBE in 4, and rev-vdW-DF2 in 2 if every adsorbate crowds every other), and wrongly in 3 of the 11 that didn't. It was off by 78 K (16%; +58 K) in 18 lowest reported temperatures of growth, against 47 K for guessing, and by 267 K (50%; +255 K) in 8 of decomposition, or 126 K (24%; +37 K) with graphite, against 86 K. Temperatures outside 50 to 650 °C count as those ends, and without graphite 9 of the 15 precursors didn't decompose below 650 °C. Most of the processes that grew the metal burn the ligands of Ru, Rh or Ir, and none confirms the model's growth from a chloride, or of a silicide or an aluminide. The model also missed our pass mark on published processes for Co, Cu, Ni, Pt, W and four nitrides, with no silicide or aluminide among them. They were listed beforehand, but the model was then changed after runs on closely related cycles, and a few weren't calculated. In rev-vdW-DF2 it grew the metal in 13 of 15 that did (7 if every adsorbate crowds every other, and 4 in RPBE), though two of those were only a Cu precursor's own decomposition. The count stayed at 13 until more of nitrogen's steps were added, which made it 14, but that came after these results had been seen, so the gain is no test. It grew the metal in just 2 of 12 more that had been set aside as poorer tests. It grew a conducting nitride in 2 of 10 that did, and only from 450 °C. Of 28 that gave an oxide, another nitride or nothing, it wrongly grew the conductor in 11 (4 with that crowding), and nothing in 14. With O₂ or O₃ as the only co-reactant, all 12 processes of Co, Cu, Ni and W really gave oxides, but it gave the metal in 7. It was off by a mean 122 K (23% of the absolute temperature; +89 K with its sign) in 11 lowest reported temperatures of growth, most of all on the nitrides, against 79 K for guessing their median. In 11 temperatures of decomposition, many only bounds and none on Cu or Ni, it was off by 264 K (51%; +264 K), or 135 K (26%; +84 K) with graphite, against 66 K. Those figures count as 650 °C the 2 that didn't grow below that, and the 7 that didn't decompose (1 with graphite)."], "members": [{"member": "Ru(C2H5)Cp(CO)2", "note": "With shared crowding, 623 K. The precursor's carbon has no sink in the model's main runs, so any that stays shuts the face, and limits the growth by assumption. A lack of deposition by the precursor alone, or a window's upper end, is therefore no sign that it's stable. In the other limit, if its carbon can also become graphite with no barrier, which may be too easy, the precursor alone first goes on depositing at 375 °C in rev-vdW-DF2. Only bare C atoms and chains become graphite, so any other fragments can jam the face, and delay that by over 100 K.", "rev-vdW-DF2": 648.0, "r²SCAN+rVV10": 673.0, "optB88-vdW": 623.0}, {"member": "Ru(C6H6)(chd)", "note": "No temperature can be given in RPBE. Perhaps lower in rev-vdW-DF2, r²SCAN+rVV10 and optB88-vdW. Its outcome depends on steps whose tops weren't found. The precursor's carbon has no sink in the model's main runs, so any that stays shuts the face, and limits the growth by assumption. A lack of deposition by the precursor alone, or a window's upper end, is therefore no sign that it's stable. In the other limit, if its carbon can also become graphite with no barrier, which may be too easy, the precursor alone first goes on depositing at 50 °C in rev-vdW-DF2. Only bare C atoms and chains become graphite, so any other fragments can jam the face, and delay that by over 100 K."}, {"member": "Ru(C6H6)(tmm)", "note": "No temperature can be given in RPBE. The precursor's carbon has no sink in the model's main runs, so any that stays shuts the face, and limits the growth by assumption. A lack of deposition by the precursor alone, or a window's upper end, is therefore no sign that it's stable. In the other limit, if its carbon can also become graphite with no barrier, which may be too easy, the precursor alone first goes on depositing at 275 °C in rev-vdW-DF2. Only bare C atoms and chains become graphite, so any other fragments can jam the face, and delay that by over 100 K.", "rev-vdW-DF2": 548.0, "optB88-vdW": 548.0}, {"member": "Ru(CH2CHCH2)2(cod)", "note": "No temperature can be given in RPBE. The precursor's carbon has no sink in the model's main runs, so any that stays shuts the face, and limits the growth by assumption. A lack of deposition by the precursor alone, or a window's upper end, is therefore no sign that it's stable. In the other limit, if its carbon can also become graphite with no barrier, which may be too easy, the precursor alone first goes on depositing at 350 °C in rev-vdW-DF2. Only bare C atoms and chains become graphite, so any other fragments can jam the face, and delay that by over 100 K.", "rev-vdW-DF2": 623.0, "r²SCAN+rVV10": 648.0, "optB88-vdW": 598.0}, {"member": "Ru(CH2CHCHCH2)(CO)3", "note": "As the precursor lands, a ligand already lets go of much of its hold on the metal, so its binding includes that, and its first barriers aren't those of the whole molecule. Whether a search finds such a form is partly chance, and can make similar precursors' binding differ by over 2 eV. The precursor's carbon has no sink in the model's main runs, so any that stays shuts the face, and limits the growth by assumption. A lack of deposition by the precursor alone, or a window's upper end, is therefore no sign that it's stable. In the other limit, if its carbon can also become graphite with no barrier, which may be too easy, the precursor alone first goes on depositing at 250 °C in rev-vdW-DF2. Only bare C atoms and chains become graphite, so any other fragments can jam the face, and delay that by over 100 K."}, {"member": "Ru(CH2CHCHCH2)(PhEt)", "note": "As the precursor lands, a ligand already lets go of much of its hold on the metal, so its binding includes that, and its first barriers aren't those of the whole molecule. Whether a search finds such a form is partly chance, and can make similar precursors' binding differ by over 2 eV. The precursor's carbon has no sink in the model's main runs, so any that stays shuts the face, and limits the growth by assumption. A lack of deposition by the precursor alone, or a window's upper end, is therefore no sign that it's stable. Only bare C atoms and chains become graphite, so any other fragments can jam the face, and delay that by over 100 K.", "r²SCAN+rVV10": 498.0}, {"member": "Ru(CH3)Cp(CO)2", "note": "With shared crowding, 648 K. The precursor's carbon has no sink in the model's main runs, so any that stays shuts the face, and limits the growth by assumption. A lack of deposition by the precursor alone, or a window's upper end, is therefore no sign that it's stable. In the other limit, if its carbon can also become graphite with no barrier, which may be too easy, the precursor alone first goes on depositing at 400 °C in rev-vdW-DF2. Only bare C atoms and chains become graphite, so any other fragments can jam the face, and delay that by over 100 K.", "rev-vdW-DF2": 673.0, "r²SCAN+rVV10": 723.0, "optB88-vdW": 673.0}, {"member": "Ru(CO)5", "note": "Perhaps lower in optB88-vdW and RPBE. The precursor's carbon has no sink in the model's main runs, so any that stays shuts the face, and limits the growth by assumption. A lack of deposition by the precursor alone, or a window's upper end, is therefore no sign that it's stable. In the other limit, if its carbon can also become graphite with no barrier, which may be too easy, the precursor alone first goes on depositing at 75 °C in rev-vdW-DF2. Only bare C atoms and chains become graphite, so any other fragments can jam the face, and delay that by over 100 K.", "rev-vdW-DF2": 348.0, "r²SCAN+rVV10": 398.0}, {"member": "Ru(EtCp)(dmpd)", "note": "No temperature can be given in RPBE. The precursor's carbon has no sink in the model's main runs, so any that stays shuts the face, and limits the growth by assumption. A lack of deposition by the precursor alone, or a window's upper end, is therefore no sign that it's stable. In the other limit, if its carbon can also become graphite with no barrier, which may be too easy, the precursor alone first goes on depositing at 250 °C in rev-vdW-DF2. Only bare C atoms and chains become graphite, so any other fragments can jam the face, and delay that by over 100 K.", "r²SCAN+rVV10": 548.0}, {"member": "Ru(EtCp)2", "note": "No temperature can be given in RPBE. With shared crowding, 548 K. The precursor's carbon has no sink in the model's main runs, so any that stays shuts the face, and limits the growth by assumption. A lack of deposition by the precursor alone, or a window's upper end, is therefore no sign that it's stable. In the other limit, if its carbon can also become graphite with no barrier, which may be too easy, the precursor alone first goes on depositing at 250 °C in rev-vdW-DF2. Only bare C atoms and chains become graphite, so any other fragments can jam the face, and delay that by over 100 K."}, {"member": "Ru(Me-amd)2(CO)2", "note": "No temperature can be given in RPBE. As the precursor lands, a ligand already lets go of much of its hold on the metal, so its binding includes that, and its first barriers aren't those of the whole molecule. Whether a search finds such a form is partly chance, and can make similar precursors' binding differ by over 2 eV. The precursor's carbon has no sink in the model's main runs, so any that stays shuts the face, and limits the growth by assumption. A lack of deposition by the precursor alone, or a window's upper end, is therefore no sign that it's stable. Only bare C atoms and chains become graphite, so any other fragments can jam the face, and delay that by over 100 K."}, {"member": "Ru(MeCp)2", "note": "No temperature can be given in RPBE. The precursor's carbon has no sink in the model's main runs, so any that stays shuts the face, and limits the growth by assumption. A lack of deposition by the precursor alone, or a window's upper end, is therefore no sign that it's stable. In the other limit, if its carbon can also become graphite with no barrier, which may be too easy, the precursor alone first goes on depositing at 375 °C in rev-vdW-DF2. Only bare C atoms and chains become graphite, so any other fragments can jam the face, and delay that by over 100 K.", "rev-vdW-DF2": 648.0, "r²SCAN+rVV10": 698.0, "optB88-vdW": 648.0}, {"member": "Ru(PhEt)(chd)", "note": "No temperature can be given in RPBE. The precursor's carbon has no sink in the model's main runs, so any that stays shuts the face, and limits the growth by assumption. A lack of deposition by the precursor alone, or a window's upper end, is therefore no sign that it's stable. In the other limit, if its carbon can also become graphite with no barrier, which may be too easy, the precursor alone first goes on depositing at 225 °C in rev-vdW-DF2. Only bare C atoms and chains become graphite, so any other fragments can jam the face, and delay that by over 100 K.", "rev-vdW-DF2": 498.0, "r²SCAN+rVV10": 548.0, "optB88-vdW": 498.0}, {"member": "Ru(acac)2(CO)2", "note": "No temperature can be given in RPBE. The precursor's carbon has no sink in the model's main runs, so any that stays shuts the face, and limits the growth by assumption. A lack of deposition by the precursor alone, or a window's upper end, is therefore no sign that it's stable. Only bare C atoms and chains become graphite, so any other fragments can jam the face, and delay that by over 100 K.", "optB88-vdW": 423.0}, {"member": "Ru(acac)3", "note": "No temperature can be given in RPBE. The precursor's carbon has no sink in the model's main runs, so any that stays shuts the face, and limits the growth by assumption. A lack of deposition by the precursor alone, or a window's upper end, is therefore no sign that it's stable. Only bare C atoms and chains become graphite, so any other fragments can jam the face, and delay that by over 100 K.", "r²SCAN+rVV10": 498.0}, {"member": "Ru(chd)(CO)3", "note": "The precursor's carbon has no sink in the model's main runs, so any that stays shuts the face, and limits the growth by assumption. A lack of deposition by the precursor alone, or a window's upper end, is therefore no sign that it's stable. In the other limit, if its carbon can also become graphite with no barrier, which may be too easy, the precursor alone first goes on depositing at 100 °C in rev-vdW-DF2. Only bare C atoms and chains become graphite, so any other fragments can jam the face, and delay that by over 100 K.", "optB88-vdW": 348.0}, {"member": "Ru(cod)(CO)3", "note": "The precursor's carbon has no sink in the model's main runs, so any that stays shuts the face, and limits the growth by assumption. A lack of deposition by the precursor alone, or a window's upper end, is therefore no sign that it's stable. In the other limit, if its carbon can also become graphite with no barrier, which may be too easy, the precursor alone first goes on depositing at 325 °C in rev-vdW-DF2. Only bare C atoms and chains become graphite, so any other fragments can jam the face, and delay that by over 100 K.", "rev-vdW-DF2": 598.0, "r²SCAN+rVV10": 623.0, "optB88-vdW": 673.0, "RPBE": 698.0}, {"member": "Ru(cymene)(chd)", "note": "No temperature can be given in RPBE. The precursor's carbon has no sink in the model's main runs, so any that stays shuts the face, and limits the growth by assumption. A lack of deposition by the precursor alone, or a window's upper end, is therefore no sign that it's stable. In the other limit, if its carbon can also become graphite with no barrier, which may be too easy, the precursor alone first goes on depositing at 250 °C in rev-vdW-DF2. Only bare C atoms and chains become graphite, so any other fragments can jam the face, and delay that by over 100 K.", "optB88-vdW": 498.0}, {"member": "Ru(cymene)(tmm)", "note": "No temperature can be given in RPBE. The precursor's carbon has no sink in the model's main runs, so any that stays shuts the face, and limits the growth by assumption. A lack of deposition by the precursor alone, or a window's upper end, is therefore no sign that it's stable. In the other limit, if its carbon can also become graphite with no barrier, which may be too easy, the precursor alone first goes on depositing at 250 °C in rev-vdW-DF2. Only bare C atoms and chains become graphite, so any other fragments can jam the face, and delay that by over 100 K."}, {"member": "Ru(dmbd)(CO)3", "note": "The precursor's carbon has no sink in the model's main runs, so any that stays shuts the face, and limits the growth by assumption. A lack of deposition by the precursor alone, or a window's upper end, is therefore no sign that it's stable. In the other limit, if its carbon can also become graphite with no barrier, which may be too easy, the precursor alone first goes on depositing at 275 °C in rev-vdW-DF2. Only bare C atoms and chains become graphite, so any other fragments can jam the face, and delay that by over 100 K.", "rev-vdW-DF2": 548.0, "r²SCAN+rVV10": 548.0, "optB88-vdW": 548.0}, {"member": "Ru(dmpd)2", "note": "No temperature can be given in RPBE. The precursor's carbon has no sink in the model's main runs, so any that stays shuts the face, and limits the growth by assumption. A lack of deposition by the precursor alone, or a window's upper end, is therefore no sign that it's stable. Only bare C atoms and chains become graphite, so any other fragments can jam the face, and delay that by over 100 K.", "r²SCAN+rVV10": 498.0}, {"member": "Ru(hfac)2(CO)2", "note": "No temperature can be given in rev-vdW-DF2, r²SCAN+rVV10, optB88-vdW and RPBE. The precursor's carbon has no sink in the model's main runs, so any that stays shuts the face, and limits the growth by assumption. A lack of deposition by the precursor alone, or a window's upper end, is therefore no sign that it's stable. In the other limit, if its carbon can also become graphite with no barrier, which may be too easy, the precursor alone still stops up to 650 °C in rev-vdW-DF2. Other residues, or fragments that don't reach bare C, can still shut the face, so that is no sign of stability either."}, {"member": "Ru(tmm)(CO)3", "note": "The precursor's carbon has no sink in the model's main runs, so any that stays shuts the face, and limits the growth by assumption. A lack of deposition by the precursor alone, or a window's upper end, is therefore no sign that it's stable. In the other limit, if its carbon can also become graphite with no barrier, which may be too easy, the precursor alone first goes on depositing at 300 °C in rev-vdW-DF2. Only bare C atoms and chains become graphite, so any other fragments can jam the face, and delay that by over 100 K.", "r²SCAN+rVV10": 598.0}, {"member": "Ru3(CO)12", "note": "Perhaps lower in RPBE. The precursor's carbon has no sink in the model's main runs, so any that stays shuts the face, and limits the growth by assumption. A lack of deposition by the precursor alone, or a window's upper end, is therefore no sign that it's stable. In the other limit, if its carbon can also become graphite with no barrier, which may be too easy, the precursor alone first goes on depositing at 100 °C in rev-vdW-DF2. Only bare C atoms and chains become graphite, so any other fragments can jam the face, and delay that by over 100 K.", "r²SCAN+rVV10": 398.0, "optB88-vdW": 348.0}, {"member": "RuCp2", "note": "No temperature can be given in RPBE. With shared crowding, 623 K. The precursor's carbon has no sink in the model's main runs, so any that stays shuts the face, and limits the growth by assumption. A lack of deposition by the precursor alone, or a window's upper end, is therefore no sign that it's stable. In the other limit, if its carbon can also become graphite with no barrier, which may be too easy, the precursor alone first goes on depositing at 375 °C in rev-vdW-DF2. Only bare C atoms and chains become graphite, so any other fragments can jam the face, and delay that by over 100 K.", "rev-vdW-DF2": 648.0, "r²SCAN+rVV10": 673.0, "optB88-vdW": 623.0}, {"member": "[RuCl2(CO)3]2", "note": "The precursor's carbon has no sink in the model's main runs, so any that stays shuts the face, and limits the growth by assumption. A lack of deposition by the precursor alone, or a window's upper end, is therefore no sign that it's stable. In the other limit, if its carbon can also become graphite with no barrier, which may be too easy, the precursor alone first goes on depositing at 300 °C in rev-vdW-DF2. Only bare C atoms and chains become graphite, so any other fragments can jam the face, and delay that by over 100 K. RuCl3 (which is assumed to be as volatile as RuI3) leaves as fast as its vapour pressure in the model allows at 425 to 475 °C in rev-vdW-DF2; 375 to 550 °C in r²SCAN+rVV10; 425 to 525 °C in optB88-vdW. That rate is an upper bound, and the pressure can be several powers of ten off, so any etching, onset or end of growth there is unsure.", "r²SCAN+rVV10": 623.0, "optB88-vdW": 598.0, "RPBE": 623.0}]}, {"quantity": "the width of the film's window of self-limited growth up to 400 °C, in K (25 for each temperature in it)", "methods_and_checks": ["Our own mean-field simulations of thermal ALD on one face of the film, every 25 °C from 50 to 650 °C, with rate constants from plane-wave DFT: rev-vdW-DF2's structures and vibrations, and each functional's single points. Doses are 10 Pa of the precursor for 2 s and 100 Pa of each co-reactant for 10 s. optB88-vdW is close kin to rev-vdW-DF2, and RPBE has no dispersion, which can give a molecule a false barrier to landing. The model has only the film's own surface and buries free carbon only where a quantity says so, so it can miss the decomposition that ends a real window. It assumes that by-products never return, so that an uphill cycle can run, that a dose of Si or B limits itself, and that just one layer of a compound film can react in a cycle, and mixes freely. It also assumes that H and a co-reactant's own species don't crowd the precursor's, though in DFT's layers they do. Many windows rest on that, so a note gives rev-vdW-DF2's value with shared crowding where it differs. Each cycle has its own list of steps, whose choice can change a carbon-bearing precursor's growth hundreds of times, and decide whether there is any. A full layer can jam, since a step's products need their whole size in it, which can give a false lack of growth. Growth counts as the film's where it's near its composition, the precursor doesn't go on depositing with its residues, and no one foreign solid stays favoured, with over one atom a nm² of its foreign elements on the face, through all the doses (in unlimited growth, the precursor's) of the last cycle, or of most of the last ones where they swing. One usually is after some dose, so a real film may be impure. Growth doesn't count as self-limited where a longer dose of the precursor, or of a co-reactant with Al or Zn, was found to raise the deposit steeply, to several layers. All four functionals put every checked deposition from a halide, a carbonyl or RuO4 too far uphill, by about half of its enthalpy's mean size, so a lack of growth, or etching, may be false even where they agree. This model missed our pass mark against published processes (70% of each outcome right, and temperatures within 50 K, better than guessing their median and 75% in order). So did an earlier version, whose cases guided its changes. It ran at its own doses, on flat faces, and is fitted to no case, but wasn't built blind to any. Growth counted, self-limited or not, at any temperature that the paper tried, unless one foreign solid stayed favoured. The figures are rev-vdW-DF2's. Its new cases are too few for a pass. Of 6 processes that grew the metal, it grew it in 3, but all of those are just old cases with one more dose. In 6 that grew an oxide or a nitride, it grew no metal, but nothing else either. For 7 precursors, its temperatures of decomposition were a mean 219 K from the published ones (42% of the absolute temperature; +162 K with its sign), or 120 K (23%; +40 K) if their carbon can become graphite, against 85 K for guessing their median. Many of the published ones are only upper bounds, and one is disputed. On the old cases, which are no test of the changes, it grew the metal in 19 of the 24 that did (RPBE in 4, and rev-vdW-DF2 in 2 if every adsorbate crowds every other), and wrongly in 3 of the 11 that didn't. It was off by 78 K (16%; +58 K) in 18 lowest reported temperatures of growth, against 47 K for guessing, and by 267 K (50%; +255 K) in 8 of decomposition, or 126 K (24%; +37 K) with graphite, against 86 K. Temperatures outside 50 to 650 °C count as those ends, and without graphite 9 of the 15 precursors didn't decompose below 650 °C. Most of the processes that grew the metal burn the ligands of Ru, Rh or Ir, and none confirms the model's growth from a chloride, or of a silicide or an aluminide. The model also missed our pass mark on published processes for Co, Cu, Ni, Pt, W and four nitrides, with no silicide or aluminide among them. They were listed beforehand, but the model was then changed after runs on closely related cycles, and a few weren't calculated. In rev-vdW-DF2 it grew the metal in 13 of 15 that did (7 if every adsorbate crowds every other, and 4 in RPBE), though two of those were only a Cu precursor's own decomposition. The count stayed at 13 until more of nitrogen's steps were added, which made it 14, but that came after these results had been seen, so the gain is no test. It grew the metal in just 2 of 12 more that had been set aside as poorer tests. It grew a conducting nitride in 2 of 10 that did, and only from 450 °C. Of 28 that gave an oxide, another nitride or nothing, it wrongly grew the conductor in 11 (4 with that crowding), and nothing in 14. With O₂ or O₃ as the only co-reactant, all 12 processes of Co, Cu, Ni and W really gave oxides, but it gave the metal in 7. It was off by a mean 122 K (23% of the absolute temperature; +89 K with its sign) in 11 lowest reported temperatures of growth, most of all on the nitrides, against 79 K for guessing their median. In 11 temperatures of decomposition, many only bounds and none on Cu or Ni, it was off by 264 K (51%; +264 K), or 135 K (26%; +84 K) with graphite, against 66 K. Those figures count as 650 °C the 2 that didn't grow below that, and the 7 that didn't decompose (1 with graphite)."], "members": [{"member": "Ru(C2H5)Cp(CO)2", "note": "With shared crowding, 0 K. The precursor's own deposition leaves 150 K of rev-vdW-DF2's window if its carbon can also become graphite with no barrier. At 325 °C rev-vdW-DF2 favours solid C after Ru(C2H5)Cp(CO)2, by 0.87 eV an atom; and RuO2 after O2, by 0.66 eV an atom; and RuO2 after NH3, by 0.37 eV an atom. The model keeps such atoms on top, for another dose to remove, so a real film may be less pure, or that solid. The precursor's carbon has no sink in the model's main runs, so any that stays shuts the face, and limits the growth by assumption. A lack of deposition by the precursor alone, or a window's upper end, is therefore no sign that it's stable. In the other limit, if its carbon can also become graphite with no barrier, which may be too easy, the precursor alone first goes on depositing at 375 °C in rev-vdW-DF2. Only bare C atoms and chains become graphite, so any other fragments can jam the face, and delay that by over 100 K. RuO2 leaves as fast as its vapour pressure in the model allows at 500 °C in RPBE. That rate is an upper bound, and the pressure can be several powers of ten off, so any etching, onset or end of growth there is unsure. At 225 °C in r²SCAN+rVV10; 225 °C in optB88-vdW the cycles don't settle, but swing, and their mean is given. Such swings need the model's uniform layer, and may not be real. Up to 400 °C the film is etched as RuO4 in only some functionals (350 to 400 °C in RPBE), so that may be their error."}, {"member": "Ru(C6H6)(chd)", "note": "With shared crowding, 0 K. The precursor's own deposition leaves 0 K of rev-vdW-DF2's window if its carbon can also become graphite with no barrier. At 350 °C rev-vdW-DF2 favours solid C after Ru(C6H6)(chd), by 0.57 eV an atom; and RuO2 after O2, by 0.64 eV an atom; and RuO2 after NH3, by 0.34 eV an atom. The model keeps such atoms on top, for another dose to remove, so a real film may be less pure, or that solid. Its outcome depends on steps whose tops weren't found. The precursor's carbon has no sink in the model's main runs, so any that stays shuts the face, and limits the growth by assumption. A lack of deposition by the precursor alone, or a window's upper end, is therefore no sign that it's stable. In the other limit, if its carbon can also become graphite with no barrier, which may be too easy, the precursor alone first goes on depositing at 50 °C in rev-vdW-DF2. Only bare C atoms and chains become graphite, so any other fragments can jam the face, and delay that by over 100 K. RuO2 leaves as fast as its vapour pressure in the model allows at 500 °C in RPBE. That rate is an upper bound, and the pressure can be several powers of ten off, so any etching, onset or end of growth there is unsure. Up to 400 °C the film is etched as RuO4 in only some functionals (350 to 400 °C in RPBE), so that may be their error.", "r²SCAN+rVV10": 100.0, "optB88-vdW": 100.0, "RPBE": 0.0}, {"member": "Ru(C6H6)(tmm)", "note": "With shared crowding, 0 K. The precursor's own deposition leaves 25 K of rev-vdW-DF2's window if its carbon can also become graphite with no barrier. At 325 °C rev-vdW-DF2 favours solid C after Ru(C6H6)(tmm), by 0.70 eV an atom; and RuO2 after O2, by 0.66 eV an atom; and RuO2 after NH3, by 0.37 eV an atom. The model keeps such atoms on top, for another dose to remove, so a real film may be less pure, or that solid. The precursor's carbon has no sink in the model's main runs, so any that stays shuts the face, and limits the growth by assumption. A lack of deposition by the precursor alone, or a window's upper end, is therefore no sign that it's stable. In the other limit, if its carbon can also become graphite with no barrier, which may be too easy, the precursor alone first goes on depositing at 275 °C in rev-vdW-DF2. Only bare C atoms and chains become graphite, so any other fragments can jam the face, and delay that by over 100 K. RuO2 leaves as fast as its vapour pressure in the model allows at 500 °C in RPBE. That rate is an upper bound, and the pressure can be several powers of ten off, so any etching, onset or end of growth there is unsure. Such swings need the model's uniform layer, and may not be real. Up to 400 °C the film is etched as RuO4 in only some functionals (350 to 400 °C in RPBE), so that may be their error.", "RPBE": 0.0}, {"member": "Ru(CH2CHCH2)2(cod)", "note": "With shared crowding, 0 K. The precursor's own deposition leaves 25 K of rev-vdW-DF2's window if its carbon can also become graphite with no barrier. At 400 °C rev-vdW-DF2 favours solid C after Ru(CH2CHCH2)2(cod), by 0.53 eV an atom; and RuO2 after O2, by 0.59 eV an atom; and RuO2 after NH3, by 0.32 eV an atom. The model keeps such atoms on top, for another dose to remove, so a real film may be less pure, or that solid. The precursor's carbon has no sink in the model's main runs, so any that stays shuts the face, and limits the growth by assumption. A lack of deposition by the precursor alone, or a window's upper end, is therefore no sign that it's stable. In the other limit, if its carbon can also become graphite with no barrier, which may be too easy, the precursor alone first goes on depositing at 350 °C in rev-vdW-DF2. Only bare C atoms and chains become graphite, so any other fragments can jam the face, and delay that by over 100 K. RuO2 leaves as fast as its vapour pressure in the model allows at 500 °C in RPBE. That rate is an upper bound, and the pressure can be several powers of ten off, so any etching, onset or end of growth there is unsure. At 225 and 375 °C in rev-vdW-DF2; 450 °C in r²SCAN+rVV10; 375 to 400 °C in optB88-vdW the cycles don't settle, but swing, and their mean is given. Such swings need the model's uniform layer, and may not be real. Up to 400 °C the film is etched as RuO4 in only some functionals (350 to 400 °C in RPBE), so that may be their error.", "r²SCAN+rVV10": 0.0, "optB88-vdW": 0.0, "RPBE": 0.0}, {"member": "Ru(CH2CHCHCH2)(CO)3", "note": "With shared crowding, 0 K. At 275 °C rev-vdW-DF2 favours solid C after Ru(CH2CHCHCH2)(CO)3, by 1.00 eV an atom; and RuO2 after O2, by 0.70 eV an atom; and RuO2 after NH3, by 0.45 eV an atom. The model keeps such atoms on top, for another dose to remove, so a real film may be less pure, or that solid. As the precursor lands, a ligand already lets go of much of its hold on the metal, so its binding includes that, and its first barriers aren't those of the whole molecule. Whether a search finds such a form is partly chance, and can make similar precursors' binding differ by over 2 eV. The precursor's carbon has no sink in the model's main runs, so any that stays shuts the face, and limits the growth by assumption. A lack of deposition by the precursor alone, or a window's upper end, is therefore no sign that it's stable. In the other limit, if its carbon can also become graphite with no barrier, which may be too easy, the precursor alone first goes on depositing at 250 °C in rev-vdW-DF2. Only bare C atoms and chains become graphite, so any other fragments can jam the face, and delay that by over 100 K. RuO2 leaves as fast as its vapour pressure in the model allows at 500 °C in RPBE. That rate is an upper bound, and the pressure can be several powers of ten off, so any etching, onset or end of growth there is unsure.", "rev-vdW-DF2": 300.0, "r²SCAN+rVV10": 275.0, "RPBE": 225.0}, {"member": "Ru(CH2CHCHCH2)(PhEt)", "note": "With shared crowding, 0 K. The precursor's own deposition leaves 25 K of rev-vdW-DF2's window if its carbon can also become graphite with no barrier. At 350 °C rev-vdW-DF2 favours solid C after Ru(CH2CHCHCH2)(PhEt), by 0.79 eV an atom; and RuO2 after O2, by 0.64 eV an atom; and RuO2 after NH3, by 0.34 eV an atom. The model keeps such atoms on top, for another dose to remove, so a real film may be less pure, or that solid. As the precursor lands, a ligand already lets go of much of its hold on the metal, so its binding includes that, and its first barriers aren't those of the whole molecule. Whether a search finds such a form is partly chance, and can make similar precursors' binding differ by over 2 eV. The precursor's carbon has no sink in the model's main runs, so any that stays shuts the face, and limits the growth by assumption. A lack of deposition by the precursor alone, or a window's upper end, is therefore no sign that it's stable. Only bare C atoms and chains become graphite, so any other fragments can jam the face, and delay that by over 100 K. RuO2 leaves as fast as its vapour pressure in the model allows at 500 °C in RPBE. That rate is an upper bound, and the pressure can be several powers of ten off, so any etching, onset or end of growth there is unsure. "}, {"member": "Ru(CH3)Cp(CO)2", "note": "With shared crowding, 0 K. At 300 °C rev-vdW-DF2 favours solid C after Ru(CH3)Cp(CO)2, by 0.89 eV an atom; and RuO2 after O2, by 0.68 eV an atom; and RuO2 after NH3, by 0.41 eV an atom. The model keeps such atoms on top, for another dose to remove, so a real film may be less pure, or that solid. The precursor's carbon has no sink in the model's main runs, so any that stays shuts the face, and limits the growth by assumption. A lack of deposition by the precursor alone, or a window's upper end, is therefore no sign that it's stable. In the other limit, if its carbon can also become graphite with no barrier, which may be too easy, the precursor alone first goes on depositing at 400 °C in rev-vdW-DF2. Only bare C atoms and chains become graphite, so any other fragments can jam the face, and delay that by over 100 K. RuO2 leaves as fast as its vapour pressure in the model allows at 500 °C in RPBE. That rate is an upper bound, and the pressure can be several powers of ten off, so any etching, onset or end of growth there is unsure. At 225 °C in r²SCAN+rVV10; 225 °C in optB88-vdW the cycles don't settle, but swing, and their mean is given. Such swings need the model's uniform layer, and may not be real. Up to 400 °C the film is etched as RuO4 in only some functionals (350 to 400 °C in RPBE), so that may be their error.", "rev-vdW-DF2": 225.0}, {"member": "Ru(CO)5", "note": "With shared crowding, 0 K. At 75 °C rev-vdW-DF2 favours solid RuO2 after O2, by 0.86 eV an atom; and RuO2 after NH3, by 0.71 eV an atom. The model keeps such atoms on top, for another dose to remove, so a real film may be less pure, or that solid. The precursor's carbon has no sink in the model's main runs, so any that stays shuts the face, and limits the growth by assumption. A lack of deposition by the precursor alone, or a window's upper end, is therefore no sign that it's stable. In the other limit, if its carbon can also become graphite with no barrier, which may be too easy, the precursor alone first goes on depositing at 75 °C in rev-vdW-DF2. Only bare C atoms and chains become graphite, so any other fragments can jam the face, and delay that by over 100 K. RuO2 leaves as fast as its vapour pressure in the model allows at 500 °C in RPBE. That rate is an upper bound, and the pressure can be several powers of ten off, so any etching, onset or end of growth there is unsure.", "optB88-vdW": 25.0, "RPBE": 0.0}, {"member": "Ru(EtCp)(dmpd)", "note": "With shared crowding, 0 K. The precursor's own deposition leaves 25 K of rev-vdW-DF2's window if its carbon can also become graphite with no barrier. At 350 °C rev-vdW-DF2 favours solid C after Ru(EtCp)(dmpd), by 0.70 eV an atom; and RuO2 after O2, by 0.64 eV an atom; and RuO2 after NH3, by 0.34 eV an atom. The model keeps such atoms on top, for another dose to remove, so a real film may be less pure, or that solid. The precursor's carbon has no sink in the model's main runs, so any that stays shuts the face, and limits the growth by assumption. A lack of deposition by the precursor alone, or a window's upper end, is therefore no sign that it's stable. In the other limit, if its carbon can also become graphite with no barrier, which may be too easy, the precursor alone first goes on depositing at 250 °C in rev-vdW-DF2. Only bare C atoms and chains become graphite, so any other fragments can jam the face, and delay that by over 100 K. RuO2 leaves as fast as its vapour pressure in the model allows at 500 °C in RPBE. That rate is an upper bound, and the pressure can be several powers of ten off, so any etching, onset or end of growth there is unsure. At 275 °C in r²SCAN+rVV10 the cycles don't settle, but swing, and their mean is given. Such swings need the model's uniform layer, and may not be real. Up to 400 °C the film is etched as RuO4 in only some functionals (350 to 400 °C in RPBE), so that may be their error.", "optB88-vdW": 100.0, "RPBE": 0.0}, {"member": "Ru(EtCp)2", "note": "With shared crowding, 0 K. The precursor's own deposition leaves 25 K of rev-vdW-DF2's window if its carbon can also become graphite with no barrier. At 350 °C rev-vdW-DF2 favours solid C after Ru(EtCp)2, by 0.61 eV an atom; and RuO2 after O2, by 0.64 eV an atom; and RuO2 after NH3, by 0.34 eV an atom. The model keeps such atoms on top, for another dose to remove, so a real film may be less pure, or that solid. The precursor's carbon has no sink in the model's main runs, so any that stays shuts the face, and limits the growth by assumption. A lack of deposition by the precursor alone, or a window's upper end, is therefore no sign that it's stable. In the other limit, if its carbon can also become graphite with no barrier, which may be too easy, the precursor alone first goes on depositing at 250 °C in rev-vdW-DF2. Only bare C atoms and chains become graphite, so any other fragments can jam the face, and delay that by over 100 K. RuO2 leaves as fast as its vapour pressure in the model allows at 500 °C in RPBE. That rate is an upper bound, and the pressure can be several powers of ten off, so any etching, onset or end of growth there is unsure. Up to 400 °C the film is etched as RuO4 in only some functionals (350 to 400 °C in RPBE), so that may be their error.", "rev-vdW-DF2": 150.0, "optB88-vdW": 100.0, "RPBE": 0.0}, {"member": "Ru(Me-amd)2(CO)2", "note": "With shared crowding, 25 K. The precursor's own deposition leaves 50 K of rev-vdW-DF2's window if its carbon can also become graphite with no barrier. At 300 °C rev-vdW-DF2 favours solid C after Ru(Me-amd)2(CO)2, by 0.96 eV an atom; and RuO2 after O2, by 0.68 eV an atom; and RuO2 after NH3, by 0.41 eV an atom. The model keeps such atoms on top, for another dose to remove, so a real film may be less pure, or that solid. As the precursor lands, a ligand already lets go of much of its hold on the metal, so its binding includes that, and its first barriers aren't those of the whole molecule. Whether a search finds such a form is partly chance, and can make similar precursors' binding differ by over 2 eV. The precursor's carbon has no sink in the model's main runs, so any that stays shuts the face, and limits the growth by assumption. A lack of deposition by the precursor alone, or a window's upper end, is therefore no sign that it's stable. Only bare C atoms and chains become graphite, so any other fragments can jam the face, and delay that by over 100 K. RuO2 leaves as fast as its vapour pressure in the model allows at 500 °C in RPBE. That rate is an upper bound, and the pressure can be several powers of ten off, so any etching, onset or end of growth there is unsure. Up to 400 °C the film is etched as RuO4 in only some functionals (325 to 400 °C in RPBE), so that may be their error.", "rev-vdW-DF2": 250.0, "optB88-vdW": 225.0, "RPBE": 0.0}, {"member": "Ru(MeCp)2", "note": "With shared crowding, 0 K. The precursor's own deposition leaves 100 K of rev-vdW-DF2's window if its carbon can also become graphite with no barrier. At 350 °C rev-vdW-DF2 favours solid C after Ru(MeCp)2, by 0.68 eV an atom; and RuO2 after O2, by 0.64 eV an atom; and RuO2 after NH3, by 0.34 eV an atom. The model keeps such atoms on top, for another dose to remove, so a real film may be less pure, or that solid. The precursor's carbon has no sink in the model's main runs, so any that stays shuts the face, and limits the growth by assumption. A lack of deposition by the precursor alone, or a window's upper end, is therefore no sign that it's stable. In the other limit, if its carbon can also become graphite with no barrier, which may be too easy, the precursor alone first goes on depositing at 375 °C in rev-vdW-DF2. Only bare C atoms and chains become graphite, so any other fragments can jam the face, and delay that by over 100 K. RuO2 leaves as fast as its vapour pressure in the model allows at 500 °C in RPBE. That rate is an upper bound, and the pressure can be several powers of ten off, so any etching, onset or end of growth there is unsure. Up to 400 °C the film is etched as RuO4 in only some functionals (350 to 400 °C in RPBE), so that may be their error.", "rev-vdW-DF2": 150.0, "optB88-vdW": 100.0, "RPBE": 0.0}, {"member": "Ru(PF3)5", "note": "RuO2 leaves as fast as its vapour pressure in the model allows at 500 °C in RPBE. That rate is an upper bound, and the pressure can be several powers of ten off, so any etching, onset or end of growth there is unsure. Up to 400 °C the film is etched as RuO4 in only some functionals (350 to 400 °C in RPBE), so that may be their error.", "rev-vdW-DF2": 0.0, "r²SCAN+rVV10": 100.0, "RPBE": 0.0}, {"member": "Ru(PhEt)(chd)", "note": "With shared crowding, 0 K. The precursor's own deposition leaves 0 K of rev-vdW-DF2's window if its carbon can also become graphite with no barrier. At 350 °C rev-vdW-DF2 favours solid C after Ru(PhEt)(chd), by 0.70 eV an atom; and RuO2 after O2, by 0.64 eV an atom; and RuO2 after NH3, by 0.34 eV an atom. The model keeps such atoms on top, for another dose to remove, so a real film may be less pure, or that solid. The precursor's carbon has no sink in the model's main runs, so any that stays shuts the face, and limits the growth by assumption. A lack of deposition by the precursor alone, or a window's upper end, is therefore no sign that it's stable. In the other limit, if its carbon can also become graphite with no barrier, which may be too easy, the precursor alone first goes on depositing at 225 °C in rev-vdW-DF2. Only bare C atoms and chains become graphite, so any other fragments can jam the face, and delay that by over 100 K. RuO2 leaves as fast as its vapour pressure in the model allows at 500 °C in RPBE. That rate is an upper bound, and the pressure can be several powers of ten off, so any etching, onset or end of growth there is unsure. Up to 400 °C the film is etched as RuO4 in only some functionals (350 to 400 °C in RPBE), so that may be their error.", "RPBE": 0.0}, {"member": "Ru(acac)2(CO)2", "note": "With shared crowding, 0 K. The precursor's own deposition leaves 100 K of rev-vdW-DF2's window if its carbon can also become graphite with no barrier. At 250 °C rev-vdW-DF2 favours solid C after Ru(acac)2(CO)2, by 0.85 eV an atom; and RuO2 after O2, by 0.72 eV an atom; and RuO2 after NH3, by 0.48 eV an atom. The model keeps such atoms on top, for another dose to remove, so a real film may be less pure, or that solid. The precursor's carbon has no sink in the model's main runs, so any that stays shuts the face, and limits the growth by assumption. A lack of deposition by the precursor alone, or a window's upper end, is therefore no sign that it's stable. Only bare C atoms and chains become graphite, so any other fragments can jam the face, and delay that by over 100 K. RuO2 leaves as fast as its vapour pressure in the model allows at 500 °C in RPBE. That rate is an upper bound, and the pressure can be several powers of ten off, so any etching, onset or end of growth there is unsure. Up to 400 °C the film is etched as RuO4 in only some functionals (350 to 400 °C in RPBE), so that may be their error.", "rev-vdW-DF2": 325.0, "r²SCAN+rVV10": 275.0, "optB88-vdW": 275.0, "RPBE": 0.0}, {"member": "Ru(acac)3", "note": "With shared crowding, 0 K. The precursor's own deposition leaves 50 K of rev-vdW-DF2's window if its carbon can also become graphite with no barrier. At 275 °C rev-vdW-DF2 favours solid C after Ru(acac)3, by 0.81 eV an atom; and RuO2 after O2, by 0.70 eV an atom; and RuO2 after NH3, by 0.45 eV an atom. The model keeps such atoms on top, for another dose to remove, so a real film may be less pure, or that solid. The precursor's carbon has no sink in the model's main runs, so any that stays shuts the face, and limits the growth by assumption. A lack of deposition by the precursor alone, or a window's upper end, is therefore no sign that it's stable. Only bare C atoms and chains become graphite, so any other fragments can jam the face, and delay that by over 100 K. RuO2 leaves as fast as its vapour pressure in the model allows at 500 °C in RPBE. That rate is an upper bound, and the pressure can be several powers of ten off, so any etching, onset or end of growth there is unsure. Up to 400 °C the film is etched as RuO4 in only some functionals (350 to 400 °C in RPBE), so that may be their error.", "rev-vdW-DF2": 275.0, "r²SCAN+rVV10": 225.0, "optB88-vdW": 225.0, "RPBE": 0.0}, {"member": "Ru(chd)(CO)3", "note": "With shared crowding, 0 K. At 75 °C rev-vdW-DF2 favours solid RuO2 after O2, by 0.86 eV an atom; and RuO2 after NH3, by 0.71 eV an atom. The model keeps such atoms on top, for another dose to remove, so a real film may be less pure, or that solid. The precursor's carbon has no sink in the model's main runs, so any that stays shuts the face, and limits the growth by assumption. A lack of deposition by the precursor alone, or a window's upper end, is therefore no sign that it's stable. In the other limit, if its carbon can also become graphite with no barrier, which may be too easy, the precursor alone first goes on depositing at 100 °C in rev-vdW-DF2. Only bare C atoms and chains become graphite, so any other fragments can jam the face, and delay that by over 100 K. RuO2 leaves as fast as its vapour pressure in the model allows at 500 °C in RPBE. That rate is an upper bound, and the pressure can be several powers of ten off, so any etching, onset or end of growth there is unsure.", "optB88-vdW": 25.0, "RPBE": 0.0}, {"member": "Ru(cod)(CO)3", "note": "With shared crowding, 0 K. The precursor's own deposition leaves 0 K of rev-vdW-DF2's window if its carbon can also become graphite with no barrier. At 400 °C rev-vdW-DF2 favours solid C after Ru(cod)(CO)3, by 1.14 eV an atom; and RuO2 after O2, by 0.59 eV an atom; and RuO2 after NH3, by 0.32 eV an atom. The model keeps such atoms on top, for another dose to remove, so a real film may be less pure, or that solid. The precursor's carbon has no sink in the model's main runs, so any that stays shuts the face, and limits the growth by assumption. A lack of deposition by the precursor alone, or a window's upper end, is therefore no sign that it's stable. In the other limit, if its carbon can also become graphite with no barrier, which may be too easy, the precursor alone first goes on depositing at 325 °C in rev-vdW-DF2. Only bare C atoms and chains become graphite, so any other fragments can jam the face, and delay that by over 100 K. RuO2 leaves as fast as its vapour pressure in the model allows at 500 °C in RPBE. That rate is an upper bound, and the pressure can be several powers of ten off, so any etching, onset or end of growth there is unsure. At 325 to 375 °C in rev-vdW-DF2; 300 to 325 °C in r²SCAN+rVV10; 325 to 375 °C in optB88-vdW; 375 to 400 °C in RPBE the cycles don't settle, but swing, and their mean is given. Such swings need the model's uniform layer, and may not be real. Up to 400 °C the film is etched as RuO4 in only some functionals (350 to 400 °C in RPBE), so that may be their error.", "optB88-vdW": 25.0, "RPBE": 0.0}, {"member": "Ru(cymene)(chd)", "note": "With shared crowding, 0 K. The precursor's own deposition leaves 0 K of rev-vdW-DF2's window if its carbon can also become graphite with no barrier. At 350 °C rev-vdW-DF2 favours solid C after Ru(cymene)(chd), by 0.65 eV an atom; and RuO2 after O2, by 0.64 eV an atom; and RuO2 after NH3, by 0.34 eV an atom. The model keeps such atoms on top, for another dose to remove, so a real film may be less pure, or that solid. The precursor's carbon has no sink in the model's main runs, so any that stays shuts the face, and limits the growth by assumption. A lack of deposition by the precursor alone, or a window's upper end, is therefore no sign that it's stable. In the other limit, if its carbon can also become graphite with no barrier, which may be too easy, the precursor alone first goes on depositing at 250 °C in rev-vdW-DF2. Only bare C atoms and chains become graphite, so any other fragments can jam the face, and delay that by over 100 K. RuO2 leaves as fast as its vapour pressure in the model allows at 500 °C in RPBE. That rate is an upper bound, and the pressure can be several powers of ten off, so any etching, onset or end of growth there is unsure. At 225 °C in rev-vdW-DF2 the cycles don't settle, but swing, and their mean is given. Such swings need the model's uniform layer, and may not be real. Up to 400 °C the film is etched as RuO4 in only some functionals (350 to 400 °C in RPBE), so that may be their error.", "RPBE": 0.0}, {"member": "Ru(cymene)(tmm)", "note": "With shared crowding, 0 K. The precursor's own deposition leaves 0 K of rev-vdW-DF2's window if its carbon can also become graphite with no barrier. At 350 °C rev-vdW-DF2 favours solid C after Ru(cymene)(tmm), by 0.78 eV an atom; and RuO2 after O2, by 0.64 eV an atom; and RuO2 after NH3, by 0.34 eV an atom. The model keeps such atoms on top, for another dose to remove, so a real film may be less pure, or that solid. The precursor's carbon has no sink in the model's main runs, so any that stays shuts the face, and limits the growth by assumption. A lack of deposition by the precursor alone, or a window's upper end, is therefore no sign that it's stable. In the other limit, if its carbon can also become graphite with no barrier, which may be too easy, the precursor alone first goes on depositing at 250 °C in rev-vdW-DF2. Only bare C atoms and chains become graphite, so any other fragments can jam the face, and delay that by over 100 K. RuO2 leaves as fast as its vapour pressure in the model allows at 500 °C in RPBE. That rate is an upper bound, and the pressure can be several powers of ten off, so any etching, onset or end of growth there is unsure. Up to 400 °C the film is etched as RuO4 in only some functionals (350 to 400 °C in RPBE), so that may be their error.", "RPBE": 0.0}, {"member": "Ru(dmbd)(CO)3", "note": "With shared crowding, 0 K. The precursor's own deposition leaves 75 K of rev-vdW-DF2's window if its carbon can also become graphite with no barrier. At 300 °C rev-vdW-DF2 favours solid C after Ru(dmbd)(CO)3, by 1.00 eV an atom; and RuO2 after O2, by 0.68 eV an atom; and RuO2 after NH3, by 0.41 eV an atom. The model keeps such atoms on top, for another dose to remove, so a real film may be less pure, or that solid. The precursor's carbon has no sink in the model's main runs, so any that stays shuts the face, and limits the growth by assumption. A lack of deposition by the precursor alone, or a window's upper end, is therefore no sign that it's stable. In the other limit, if its carbon can also become graphite with no barrier, which may be too easy, the precursor alone first goes on depositing at 275 °C in rev-vdW-DF2. Only bare C atoms and chains become graphite, so any other fragments can jam the face, and delay that by over 100 K. RuO2 leaves as fast as its vapour pressure in the model allows at 500 °C in RPBE. That rate is an upper bound, and the pressure can be several powers of ten off, so any etching, onset or end of growth there is unsure. Such swings need the model's uniform layer, and may not be real.", "rev-vdW-DF2": 225.0, "RPBE": 225.0}, {"member": "Ru(dmpd)2", "note": "With shared crowding, 0 K. The precursor's own deposition leaves 0 K of rev-vdW-DF2's window if its carbon can also become graphite with no barrier. At 325 °C rev-vdW-DF2 favours solid C after Ru(dmpd)2, by 0.84 eV an atom; and RuO2 after O2, by 0.66 eV an atom; and RuO2 after NH3, by 0.37 eV an atom. The model keeps such atoms on top, for another dose to remove, so a real film may be less pure, or that solid. The precursor's carbon has no sink in the model's main runs, so any that stays shuts the face, and limits the growth by assumption. A lack of deposition by the precursor alone, or a window's upper end, is therefore no sign that it's stable. Only bare C atoms and chains become graphite, so any other fragments can jam the face, and delay that by over 100 K. RuO2 leaves as fast as its vapour pressure in the model allows at 500 °C in RPBE. That rate is an upper bound, and the pressure can be several powers of ten off, so any etching, onset or end of growth there is unsure. Up to 400 °C the film is etched as RuO4 in only some functionals (350 to 400 °C in RPBE), so that may be their error.", "r²SCAN+rVV10": 100.0, "RPBE": 0.0}, {"member": "Ru(hfac)2(CO)2", "note": "The precursor's carbon has no sink in the model's main runs, so any that stays shuts the face, and limits the growth by assumption. A lack of deposition by the precursor alone, or a window's upper end, is therefore no sign that it's stable. In the other limit, if its carbon can also become graphite with no barrier, which may be too easy, the precursor alone still stops up to 650 °C in rev-vdW-DF2. Other residues, or fragments that don't reach bare C, can still shut the face, so that is no sign of stability either. RuO2 leaves as fast as its vapour pressure in the model allows at 500 °C in RPBE. That rate is an upper bound, and the pressure can be several powers of ten off, so any etching, onset or end of growth there is unsure. Up to 400 °C the film is etched as RuO4 in only some functionals (350 to 400 °C in RPBE), so that may be their error.", "rev-vdW-DF2": 0.0, "r²SCAN+rVV10": 0.0, "optB88-vdW": 0.0, "RPBE": 0.0}, {"member": "Ru(tmm)(CO)3", "note": "With shared crowding, 0 K. At 250 °C rev-vdW-DF2 favours solid C after Ru(tmm)(CO)3, by 1.01 eV an atom; and RuO2 after O2, by 0.72 eV an atom; and RuO2 after NH3, by 0.48 eV an atom. The model keeps such atoms on top, for another dose to remove, so a real film may be less pure, or that solid. The precursor's carbon has no sink in the model's main runs, so any that stays shuts the face, and limits the growth by assumption. A lack of deposition by the precursor alone, or a window's upper end, is therefore no sign that it's stable. In the other limit, if its carbon can also become graphite with no barrier, which may be too easy, the precursor alone first goes on depositing at 300 °C in rev-vdW-DF2. Only bare C atoms and chains become graphite, so any other fragments can jam the face, and delay that by over 100 K. RuO2 leaves as fast as its vapour pressure in the model allows at 500 °C in RPBE. That rate is an upper bound, and the pressure can be several powers of ten off, so any etching, onset or end of growth there is unsure.", "rev-vdW-DF2": 300.0, "r²SCAN+rVV10": 275.0, "optB88-vdW": 275.0, "RPBE": 275.0}, {"member": "Ru3(CO)12", "note": "With shared crowding, 0 K. At 75 °C rev-vdW-DF2 favours solid RuO2 after O2, by 0.86 eV an atom; and RuO2 after NH3, by 0.71 eV an atom. The model keeps such atoms on top, for another dose to remove, so a real film may be less pure, or that solid. The precursor's carbon has no sink in the model's main runs, so any that stays shuts the face, and limits the growth by assumption. A lack of deposition by the precursor alone, or a window's upper end, is therefore no sign that it's stable. In the other limit, if its carbon can also become graphite with no barrier, which may be too easy, the precursor alone first goes on depositing at 100 °C in rev-vdW-DF2. Only bare C atoms and chains become graphite, so any other fragments can jam the face, and delay that by over 100 K. RuO2 leaves as fast as its vapour pressure in the model allows at 500 °C in RPBE. That rate is an upper bound, and the pressure can be several powers of ten off, so any etching, onset or end of growth there is unsure.", "optB88-vdW": 25.0, "RPBE": 0.0}, {"member": "RuCl4", "note": "RuCl3 (which is assumed to be as volatile as RuI3) or RuO2 leaves as fast as its vapour pressure in the model allows at 400 to 600 °C in rev-vdW-DF2; 350 to 600 °C in r²SCAN+rVV10; 425 to 625 °C in optB88-vdW; 500 °C in RPBE. That rate is an upper bound, and the pressure can be several powers of ten off, so any etching, onset or end of growth there is unsure. Each functional takes free RuCl4 at its own lowest spin, with 0 unpaired electrons in rev-vdW-DF2, but 4 in r²SCAN+rVV10. On the face they all began from rev-vdW-DF2's spin, so one that favours another may bind it too weakly, by up to several tenths of an eV. Up to 400 °C the film is etched as RuO4 in only some functionals (350 °C in RPBE), so that may be their error. Up to 400 °C the film is etched as RuCl3 (which is assumed to be as volatile as RuI3) in only some functionals (375 to 400 °C in RPBE), so that may be their error.", "rev-vdW-DF2": 0.0, "r²SCAN+rVV10": 0.0, "optB88-vdW": 0.0, "RPBE": 0.0}, {"member": "RuCp2", "note": "With shared crowding, 0 K. The precursor's own deposition leaves 75 K of rev-vdW-DF2's window if its carbon can also become graphite with no barrier. At 350 °C rev-vdW-DF2 favours solid C after RuCp2, by 0.75 eV an atom; and RuO2 after O2, by 0.64 eV an atom; and RuO2 after NH3, by 0.34 eV an atom. The model keeps such atoms on top, for another dose to remove, so a real film may be less pure, or that solid. The precursor's carbon has no sink in the model's main runs, so any that stays shuts the face, and limits the growth by assumption. A lack of deposition by the precursor alone, or a window's upper end, is therefore no sign that it's stable. In the other limit, if its carbon can also become graphite with no barrier, which may be too easy, the precursor alone first goes on depositing at 375 °C in rev-vdW-DF2. Only bare C atoms and chains become graphite, so any other fragments can jam the face, and delay that by over 100 K. RuO2 leaves as fast as its vapour pressure in the model allows at 500 °C in RPBE. That rate is an upper bound, and the pressure can be several powers of ten off, so any etching, onset or end of growth there is unsure. Such swings need the model's uniform layer, and may not be real. Up to 400 °C the film is etched as RuO4 in only some functionals (350 to 400 °C in RPBE), so that may be their error.", "RPBE": 0.0}, {"member": "RuH2(PF3)4", "note": "RuO2 leaves as fast as its vapour pressure in the model allows at 500 °C in RPBE. That rate is an upper bound, and the pressure can be several powers of ten off, so any etching, onset or end of growth there is unsure. Only thresholds tell the two apart, so it may still rise in step with the dose. At 250 °C in optB88-vdW the cycles don't settle, but swing, and their mean is given. Such swings need the model's uniform layer, and may not be real. Up to 400 °C the film is etched as RuO4 in only some functionals (350 to 400 °C in RPBE), so that may be their error.", "rev-vdW-DF2": 0.0, "r²SCAN+rVV10": 0.0, "RPBE": 0.0}, {"member": "[RuCl2(CO)3]2", "note": "The precursor's carbon has no sink in the model's main runs, so any that stays shuts the face, and limits the growth by assumption. A lack of deposition by the precursor alone, or a window's upper end, is therefore no sign that it's stable. In the other limit, if its carbon can also become graphite with no barrier, which may be too easy, the precursor alone first goes on depositing at 300 °C in rev-vdW-DF2. Only bare C atoms and chains become graphite, so any other fragments can jam the face, and delay that by over 100 K. RuCl3 (which is assumed to be as volatile as RuI3) or RuO2 leaves as fast as its vapour pressure in the model allows at 425 to 475 °C in rev-vdW-DF2; 375 to 550 °C in r²SCAN+rVV10; 425 to 525 °C in optB88-vdW; 500 °C in RPBE. That rate is an upper bound, and the pressure can be several powers of ten off, so any etching, onset or end of growth there is unsure. Up to 400 °C the film is etched as RuO4 in only some functionals (350 to 400 °C in RPBE), so that may be their error.", "rev-vdW-DF2": 0.0, "r²SCAN+rVV10": 0.0, "optB88-vdW": 0.0, "RPBE": 0.0}]}]}